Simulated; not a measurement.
{"series": "Thermal ALD on Ru(0001) with chd", "what_changes": "the metal's precursor", "about": "These values are gathered from the members' own records, and the series may have further members that aren't given here. A pair of members is compared in the methods that have both. The methods disagree on it if two put it in opposite orders, each by more than any stated margin, and it's otherwise too close to tell if one is within that margin. Signs are counted likewise. A percentage is null where the mean size is within the margin. Agreement between methods doesn't show that they're right.", "quantities": [{"quantity": "the lowest temperature at which the film grows, limited or not, in K", "methods_and_checks": ["Our own mean-field simulations of thermal ALD on one face of the film, every 25 °C from 50 to 650 °C, with rate constants from plane-wave DFT: rev-vdW-DF2's structures and vibrations, and each functional's single points. Doses are 10 Pa of the precursor for 2 s and 100 Pa of each co-reactant for 10 s. optB88-vdW is close kin to rev-vdW-DF2, and RPBE has no dispersion, which can give a molecule a false barrier to landing. The model has only the film's own surface and buries free carbon only where a quantity says so, so it can miss the decomposition that ends a real window. It assumes that by-products never return, so that an uphill cycle can run, that a dose of Si or B limits itself, and that just one layer of a compound film can react in a cycle, and mixes freely. It also assumes that H and a co-reactant's own species don't crowd the precursor's, though in DFT's layers they do. Many windows rest on that, so a note gives rev-vdW-DF2's value with shared crowding where it differs. Each cycle has its own list of steps, whose choice can change a carbon-bearing precursor's growth hundreds of times, and decide whether there is any. A full layer can jam, since a step's products need their whole size in it, which can give a false lack of growth. Growth can be very sensitive to those sizes: making one residue 7% smaller cut one cycle's a hundredfold, and giving fragments that differ only in H their own sizes, in place of one, moved some onsets by over 200 K, in several functionals alike. Growth counts as the film's where it's near its composition, the precursor doesn't go on depositing with its residues, and no one foreign solid stays favoured, with over one atom a nm² of its foreign elements on the face, through all the doses (in unlimited growth, the precursor's) of the last cycle, or of most of the last ones where they swing. One usually is after some dose, so a real film may be impure. Growth doesn't count as self-limited where a longer dose of the precursor, or of a co-reactant with Al or Zn, was found to raise the deposit steeply, to several layers. All four functionals put every checked deposition from a halide, a carbonyl or RuO4 too far uphill, by about half of its enthalpy's mean size, so a lack of growth, or etching, may be false even where they agree. This model missed our pass mark against published processes (70% of each outcome right, and temperatures within 50 K, better than guessing their median and 75% in order). So did an earlier version, whose cases guided its changes. It ran at its own doses, on flat faces, and is fitted to no case, but wasn't built blind to any. Growth counted, self-limited or not, at any temperature that the paper tried, unless one foreign solid stayed favoured. The figures are rev-vdW-DF2's. Its new cases are too few for a pass. Of 6 processes that grew the metal, it grew it in 3, but all of those are just old cases with one more dose. In 6 that grew an oxide or a nitride, it grew no metal, but nothing else either. For 7 precursors, its temperatures of decomposition were a mean 219 K from the published ones (42% of the absolute temperature; +162 K with its sign), or 120 K (23%; +40 K) if their carbon can become graphite, against 85 K for guessing their median. Many of the published ones are only upper bounds, and one is disputed. On the old cases, which are no test of the changes, it grew the metal in 19 of the 24 that did (RPBE in 4, and rev-vdW-DF2 in 2 if every adsorbate crowds every other), and wrongly in 3 of the 11 that didn't. It was off by 78 K (16%; +58 K) in 18 lowest reported temperatures of growth, against 47 K for guessing, and by 267 K (50%; +255 K) in 8 of decomposition, or 126 K (24%; +37 K) with graphite, against 86 K. Temperatures outside 50 to 650 °C count as those ends, and without graphite 9 of the 15 precursors didn't decompose below 650 °C. Most of the processes that grew the metal burn the ligands of Ru, Rh or Ir, and none confirms the model's growth from a chloride, or of a silicide or an aluminide. The model also missed our pass mark on published processes for Co, Cu, Ni, Pt, W and four nitrides, with no silicide or aluminide among them. They were listed beforehand, but the model was then changed after runs on closely related cycles, and a few weren't calculated. In rev-vdW-DF2 it grew the metal in 13 of 15 that did (7 if every adsorbate crowds every other, and 4 in RPBE), though two of those were only a Cu precursor's own decomposition. The count stayed at 13 until more of nitrogen's steps were added, which made it 14, but that came after these results had been seen, so the gain is no test. It grew the metal in just 2 of 12 more that had been set aside as poorer tests. It grew a conducting nitride in 2 of 10 that did, and only from 450 °C. Of 28 that gave an oxide, another nitride or nothing, it wrongly grew the conductor in 11 (4 with that crowding), and nothing in 14. With O₂ or O₃ as the only co-reactant, all 12 processes of Co, Cu, Ni and W really gave oxides, but it gave the metal in 7. It was off by a mean 122 K (23% of the absolute temperature; +89 K with its sign) in 11 lowest reported temperatures of growth, most of all on the nitrides, against 79 K for guessing their median. In 11 temperatures of decomposition, many only bounds and none on Cu or Ni, it was off by 264 K (51%; +264 K), or 135 K (26%; +84 K) with graphite, against 66 K. Those figures count as 650 °C the 2 that didn't grow below that, and the 7 that didn't decompose (1 with graphite)."], "members": [{"member": "Ru(C2H5)Cp(CO)2", "note": "None up to 923 K in rev-vdW-DF2, r²SCAN+rVV10, optB88-vdW and RPBE. The precursor's carbon has no sink in the model's main runs, so any that stays shuts the face, and limits the growth by assumption. A lack of deposition by the precursor alone, or a window's upper end, is therefore no sign that it's stable. In the other limit, if its carbon can also become graphite with no barrier, which may be too easy, the precursor alone first goes on depositing at 375 °C in rev-vdW-DF2. Only bare C atoms and chains become graphite, so any other fragments can jam the face, and delay that by over 100 K."}, {"member": "Ru(C6H6)(chd)", "note": "None up to 923 K in rev-vdW-DF2, optB88-vdW and RPBE. Perhaps lower in r²SCAN+rVV10. How much of it would form wasn't calculated. The precursor's carbon has no sink in the model's main runs, so any that stays shuts the face, and limits the growth by assumption. A lack of deposition by the precursor alone, or a window's upper end, is therefore no sign that it's stable. In the other limit, if its carbon can also become graphite with no barrier, which may be too easy, the precursor alone first goes on depositing at 50 °C in rev-vdW-DF2. Only bare C atoms and chains become graphite, so any other fragments can jam the face, and delay that by over 100 K. Growth counts as self-limited at 125 °C in rev-vdW-DF2, though it's unlimited at a lower temperature. Only thresholds tell the two apart, so it may still rise in step with the dose."}, {"member": "Ru(C6H6)(tmm)", "note": "None up to 923 K in rev-vdW-DF2, r²SCAN+rVV10, optB88-vdW and RPBE. The cycles already deposit from 573 K in rev-vdW-DF2 (solid C) and 548 K in r²SCAN+rVV10 (solid C), and only the favouring of that solid keeps this from counting. How much of it would form wasn't calculated. The precursor's carbon has no sink in the model's main runs, so any that stays shuts the face, and limits the growth by assumption. A lack of deposition by the precursor alone, or a window's upper end, is therefore no sign that it's stable. In the other limit, if its carbon can also become graphite with no barrier, which may be too easy, the precursor alone first goes on depositing at 275 °C in rev-vdW-DF2. Only bare C atoms and chains become graphite, so any other fragments can jam the face, and delay that by over 100 K."}, {"member": "Ru(CH2CHCH2)2(cod)", "note": "None up to 923 K in rev-vdW-DF2, r²SCAN+rVV10, optB88-vdW and RPBE. The precursor's carbon has no sink in the model's main runs, so any that stays shuts the face, and limits the growth by assumption. A lack of deposition by the precursor alone, or a window's upper end, is therefore no sign that it's stable. In the other limit, if its carbon can also become graphite with no barrier, which may be too easy, the precursor alone first goes on depositing at 350 °C in rev-vdW-DF2. Only bare C atoms and chains become graphite, so any other fragments can jam the face, and delay that by over 100 K."}, {"member": "Ru(CH2CHCHCH2)(CO)3", "note": "None up to 923 K in rev-vdW-DF2, r²SCAN+rVV10, optB88-vdW and RPBE. The cycles already deposit from 823 K in RPBE (solid C), and only the favouring of that solid keeps this from counting. How much of it would form wasn't calculated. As the precursor lands, a ligand already lets go of much of its hold on the metal, so its binding includes that, and its first barriers aren't those of the whole molecule. Whether a search finds such a form is partly chance, and can make similar precursors' binding differ by over 2 eV. The precursor's carbon has no sink in the model's main runs, so any that stays shuts the face, and limits the growth by assumption. A lack of deposition by the precursor alone, or a window's upper end, is therefore no sign that it's stable. In the other limit, if its carbon can also become graphite with no barrier, which may be too easy, the precursor alone first goes on depositing at 250 °C in rev-vdW-DF2. Only bare C atoms and chains become graphite, so any other fragments can jam the face, and delay that by over 100 K. At 375 °C in RPBE the cycles don't settle, but swing, and their mean is given. Such swings need the model's uniform layer, and may not be real."}, {"member": "Ru(CH2CHCHCH2)(PhEt)", "note": "None up to 923 K in rev-vdW-DF2, r²SCAN+rVV10, optB88-vdW and RPBE. As the precursor lands, a ligand already lets go of much of its hold on the metal, so its binding includes that, and its first barriers aren't those of the whole molecule. Whether a search finds such a form is partly chance, and can make similar precursors' binding differ by over 2 eV. The precursor's carbon has no sink in the model's main runs, so any that stays shuts the face, and limits the growth by assumption. A lack of deposition by the precursor alone, or a window's upper end, is therefore no sign that it's stable. In the other limit, if its carbon can also become graphite with no barrier, which may be too easy, the precursor alone first goes on depositing at 200 °C in rev-vdW-DF2. Only bare C atoms and chains become graphite, so any other fragments can jam the face, and delay that by over 100 K."}, {"member": "Ru(CH3)Cp(CO)2", "note": "None up to 923 K in rev-vdW-DF2, r²SCAN+rVV10, optB88-vdW and RPBE. The precursor's carbon has no sink in the model's main runs, so any that stays shuts the face, and limits the growth by assumption. A lack of deposition by the precursor alone, or a window's upper end, is therefore no sign that it's stable. In the other limit, if its carbon can also become graphite with no barrier, which may be too easy, the precursor alone first goes on depositing at 400 °C in rev-vdW-DF2. Only bare C atoms and chains become graphite, so any other fragments can jam the face, and delay that by over 100 K."}, {"member": "Ru(CO)5", "note": "Perhaps lower in optB88-vdW and RPBE. The precursor's carbon has no sink in the model's main runs, so any that stays shuts the face, and limits the growth by assumption. A lack of deposition by the precursor alone, or a window's upper end, is therefore no sign that it's stable. In the other limit, if its carbon can also become graphite with no barrier, which may be too easy, the precursor alone first goes on depositing at 75 °C in rev-vdW-DF2. Only bare C atoms and chains become graphite, so any other fragments can jam the face, and delay that by over 100 K. ", "rev-vdW-DF2": 348.0}, {"member": "Ru(EtCp)(dmpd)", "note": "None up to 923 K in rev-vdW-DF2, r²SCAN+rVV10, optB88-vdW and RPBE. The precursor's carbon has no sink in the model's main runs, so any that stays shuts the face, and limits the growth by assumption. A lack of deposition by the precursor alone, or a window's upper end, is therefore no sign that it's stable. In the other limit, if its carbon can also become graphite with no barrier, which may be too easy, the precursor alone first goes on depositing at 250 °C in rev-vdW-DF2. Only bare C atoms and chains become graphite, so any other fragments can jam the face, and delay that by over 100 K."}, {"member": "Ru(EtCp)2", "note": "None up to 923 K in rev-vdW-DF2, r²SCAN+rVV10, optB88-vdW and RPBE. The precursor's carbon has no sink in the model's main runs, so any that stays shuts the face, and limits the growth by assumption. A lack of deposition by the precursor alone, or a window's upper end, is therefore no sign that it's stable. In the other limit, if its carbon can also become graphite with no barrier, which may be too easy, the precursor alone first goes on depositing at 250 °C in rev-vdW-DF2. Only bare C atoms and chains become graphite, so any other fragments can jam the face, and delay that by over 100 K."}, {"member": "Ru(Me-amd)2(CO)2", "note": "None up to 923 K in rev-vdW-DF2, r²SCAN+rVV10, optB88-vdW and RPBE. As the precursor lands, a ligand already lets go of much of its hold on the metal, so its binding includes that, and its first barriers aren't those of the whole molecule. Whether a search finds such a form is partly chance, and can make similar precursors' binding differ by over 2 eV. The precursor's carbon has no sink in the model's main runs, so any that stays shuts the face, and limits the growth by assumption. A lack of deposition by the precursor alone, or a window's upper end, is therefore no sign that it's stable. In the other limit, if its carbon can also become graphite with no barrier, which may be too easy, the precursor alone first goes on depositing at 175 °C in rev-vdW-DF2. Only bare C atoms and chains become graphite, so any other fragments can jam the face, and delay that by over 100 K."}, {"member": "Ru(MeCp)2", "note": "None up to 923 K in rev-vdW-DF2, r²SCAN+rVV10, optB88-vdW and RPBE. The precursor's carbon has no sink in the model's main runs, so any that stays shuts the face, and limits the growth by assumption. A lack of deposition by the precursor alone, or a window's upper end, is therefore no sign that it's stable. In the other limit, if its carbon can also become graphite with no barrier, which may be too easy, the precursor alone first goes on depositing at 375 °C in rev-vdW-DF2. Only bare C atoms and chains become graphite, so any other fragments can jam the face, and delay that by over 100 K."}, {"member": "Ru(PF3)5", "note": "None up to 923 K in rev-vdW-DF2, r²SCAN+rVV10, optB88-vdW and RPBE."}, {"member": "Ru(PhEt)(chd)", "note": "None up to 923 K in optB88-vdW and RPBE. Perhaps lower in rev-vdW-DF2. With shared crowding, none. How much of it would form wasn't calculated. At 50 °C rev-vdW-DF2 favours solid C after Ru(PhEt)(chd), by 0.15 eV an atom. The model keeps such atoms on top, for another dose to remove, so a real film may be less pure, or that solid. The precursor's carbon has no sink in the model's main runs, so any that stays shuts the face, and limits the growth by assumption. A lack of deposition by the precursor alone, or a window's upper end, is therefore no sign that it's stable. In the other limit, if its carbon can also become graphite with no barrier, which may be too easy, the precursor alone first goes on depositing at 225 °C in rev-vdW-DF2. Only bare C atoms and chains become graphite, so any other fragments can jam the face, and delay that by over 100 K. ", "r²SCAN+rVV10": 348.0}, {"member": "Ru(acac)2(CO)2", "note": "None up to 923 K in rev-vdW-DF2, r²SCAN+rVV10, optB88-vdW and RPBE. The precursor's carbon has no sink in the model's main runs, so any that stays shuts the face, and limits the growth by assumption. A lack of deposition by the precursor alone, or a window's upper end, is therefore no sign that it's stable. In the other limit, if its carbon can also become graphite with no barrier, which may be too easy, the precursor alone first goes on depositing at 175 °C in rev-vdW-DF2. Only bare C atoms and chains become graphite, so any other fragments can jam the face, and delay that by over 100 K."}, {"member": "Ru(acac)3", "note": "None up to 923 K in rev-vdW-DF2, r²SCAN+rVV10, optB88-vdW and RPBE. The precursor's carbon has no sink in the model's main runs, so any that stays shuts the face, and limits the growth by assumption. A lack of deposition by the precursor alone, or a window's upper end, is therefore no sign that it's stable. In the other limit, if its carbon can also become graphite with no barrier, which may be too easy, the precursor alone first goes on depositing at 175 °C in rev-vdW-DF2. Only bare C atoms and chains become graphite, so any other fragments can jam the face, and delay that by over 100 K."}, {"member": "Ru(chd)(CO)3", "note": "None up to 923 K in rev-vdW-DF2, r²SCAN+rVV10, optB88-vdW and RPBE. How much of it would form wasn't calculated. The precursor's carbon has no sink in the model's main runs, so any that stays shuts the face, and limits the growth by assumption. A lack of deposition by the precursor alone, or a window's upper end, is therefore no sign that it's stable. In the other limit, if its carbon can also become graphite with no barrier, which may be too easy, the precursor alone first goes on depositing at 100 °C in rev-vdW-DF2. Only bare C atoms and chains become graphite, so any other fragments can jam the face, and delay that by over 100 K. "}, {"member": "Ru(cod)(CO)3", "note": "None up to 923 K in rev-vdW-DF2, r²SCAN+rVV10, optB88-vdW and RPBE. The precursor's carbon has no sink in the model's main runs, so any that stays shuts the face, and limits the growth by assumption. A lack of deposition by the precursor alone, or a window's upper end, is therefore no sign that it's stable. In the other limit, if its carbon can also become graphite with no barrier, which may be too easy, the precursor alone first goes on depositing at 325 °C in rev-vdW-DF2. Only bare C atoms and chains become graphite, so any other fragments can jam the face, and delay that by over 100 K."}, {"member": "Ru(cymene)(chd)", "note": "None up to 923 K in rev-vdW-DF2, r²SCAN+rVV10, optB88-vdW and RPBE. How much of it would form wasn't calculated. The precursor's carbon has no sink in the model's main runs, so any that stays shuts the face, and limits the growth by assumption. A lack of deposition by the precursor alone, or a window's upper end, is therefore no sign that it's stable. In the other limit, if its carbon can also become graphite with no barrier, which may be too easy, the precursor alone first goes on depositing at 250 °C in rev-vdW-DF2. Only bare C atoms and chains become graphite, so any other fragments can jam the face, and delay that by over 100 K."}, {"member": "Ru(cymene)(tmm)", "note": "None up to 923 K in rev-vdW-DF2, r²SCAN+rVV10, optB88-vdW and RPBE. The precursor's carbon has no sink in the model's main runs, so any that stays shuts the face, and limits the growth by assumption. A lack of deposition by the precursor alone, or a window's upper end, is therefore no sign that it's stable. In the other limit, if its carbon can also become graphite with no barrier, which may be too easy, the precursor alone first goes on depositing at 250 °C in rev-vdW-DF2. Only bare C atoms and chains become graphite, so any other fragments can jam the face, and delay that by over 100 K."}, {"member": "Ru(dmbd)(CO)3", "note": "None up to 923 K in rev-vdW-DF2, r²SCAN+rVV10, optB88-vdW and RPBE. The precursor's carbon has no sink in the model's main runs, so any that stays shuts the face, and limits the growth by assumption. A lack of deposition by the precursor alone, or a window's upper end, is therefore no sign that it's stable. In the other limit, if its carbon can also become graphite with no barrier, which may be too easy, the precursor alone first goes on depositing at 275 °C in rev-vdW-DF2. Only bare C atoms and chains become graphite, so any other fragments can jam the face, and delay that by over 100 K."}, {"member": "Ru(dmpd)2", "note": "None up to 923 K in rev-vdW-DF2, r²SCAN+rVV10, optB88-vdW and RPBE. The precursor's carbon has no sink in the model's main runs, so any that stays shuts the face, and limits the growth by assumption. A lack of deposition by the precursor alone, or a window's upper end, is therefore no sign that it's stable. In the other limit, if its carbon can also become graphite with no barrier, which may be too easy, the precursor alone first goes on depositing at 200 °C in rev-vdW-DF2. Only bare C atoms and chains become graphite, so any other fragments can jam the face, and delay that by over 100 K."}, {"member": "Ru(hfac)2(CO)2", "note": "None up to 923 K in rev-vdW-DF2, r²SCAN+rVV10, optB88-vdW and RPBE. The precursor's carbon has no sink in the model's main runs, so any that stays shuts the face, and limits the growth by assumption. A lack of deposition by the precursor alone, or a window's upper end, is therefore no sign that it's stable. In the other limit, if its carbon can also become graphite with no barrier, which may be too easy, the precursor alone still stops up to 650 °C in rev-vdW-DF2. Other residues, or fragments that don't reach bare C, can still shut the face, so that is no sign of stability either."}, {"member": "Ru(tmm)(CO)3", "note": "None up to 923 K in rev-vdW-DF2, r²SCAN+rVV10, optB88-vdW and RPBE. The precursor's carbon has no sink in the model's main runs, so any that stays shuts the face, and limits the growth by assumption. A lack of deposition by the precursor alone, or a window's upper end, is therefore no sign that it's stable. In the other limit, if its carbon can also become graphite with no barrier, which may be too easy, the precursor alone first goes on depositing at 300 °C in rev-vdW-DF2. Only bare C atoms and chains become graphite, so any other fragments can jam the face, and delay that by over 100 K."}, {"member": "Ru3(CO)12", "note": "None up to 923 K in r²SCAN+rVV10 and optB88-vdW. Perhaps lower in RPBE. The cycles already deposit from 398 K in r²SCAN+rVV10 (solid C) and 348 K in optB88-vdW (solid C), and only the favouring of that solid keeps this from counting. How much of it would form wasn't calculated. The precursor's carbon has no sink in the model's main runs, so any that stays shuts the face, and limits the growth by assumption. A lack of deposition by the precursor alone, or a window's upper end, is therefore no sign that it's stable. In the other limit, if its carbon can also become graphite with no barrier, which may be too easy, the precursor alone first goes on depositing at 100 °C in rev-vdW-DF2. Only bare C atoms and chains become graphite, so any other fragments can jam the face, and delay that by over 100 K. ", "rev-vdW-DF2": 348.0}, {"member": "RuCl4", "note": "RuCl3 (which is assumed to be as volatile as RuI3) leaves as fast as its vapour pressure in the model allows at 400 to 600 °C in rev-vdW-DF2; 350 to 600 °C in r²SCAN+rVV10; 425 to 600 °C in optB88-vdW. That rate is an upper bound, and the pressure can be several powers of ten off, so any etching, onset or end of growth there is unsure. Each functional takes free RuCl4 at its own lowest spin, with 0 unpaired electrons in rev-vdW-DF2, but 4 in r²SCAN+rVV10. On the face they all began from rev-vdW-DF2's spin, so one that favours another may bind it too weakly, by up to several tenths of an eV.", "rev-vdW-DF2": 498.0, "r²SCAN+rVV10": 548.0, "optB88-vdW": 498.0}, {"member": "RuCp2", "note": "None up to 923 K in rev-vdW-DF2, r²SCAN+rVV10, optB88-vdW and RPBE. The precursor's carbon has no sink in the model's main runs, so any that stays shuts the face, and limits the growth by assumption. A lack of deposition by the precursor alone, or a window's upper end, is therefore no sign that it's stable. In the other limit, if its carbon can also become graphite with no barrier, which may be too easy, the precursor alone first goes on depositing at 375 °C in rev-vdW-DF2. Only bare C atoms and chains become graphite, so any other fragments can jam the face, and delay that by over 100 K."}, {"member": "RuF5", "note": "None up to 923 K in rev-vdW-DF2, r²SCAN+rVV10, optB88-vdW and RPBE. RuF4 (which is assumed to be as volatile as RhF4) leaves as fast as its vapour pressure in the model allows at 175 °C in r²SCAN+rVV10; 150 °C in optB88-vdW. That rate is an upper bound, and the pressure can be several powers of ten off, so any etching, onset or end of growth there is unsure."}, {"member": "RuH2(PF3)4", "note": "None up to 923 K in rev-vdW-DF2, optB88-vdW and RPBE. Perhaps lower in r²SCAN+rVV10. How much of it would form wasn't calculated."}, {"member": "RuO4", "note": "None up to 923 K in RPBE. With shared crowding, 898 K. At 550 °C rev-vdW-DF2 favours solid RuO2 after RuO4, by 0.29 eV an atom. The model keeps such atoms on top, for another dose to remove, so a real film may be less pure, or that solid. RuO3 leaves as fast as its vapour pressure in the model allows at 425 to 600 °C in rev-vdW-DF2; 625 °C in r²SCAN+rVV10; 450 to 650 °C in optB88-vdW. That rate is an upper bound, and the pressure can be several powers of ten off, so any etching, onset or end of growth there is unsure. Growth counts as self-limited at 625 °C in r²SCAN+rVV10, though it's unlimited at a lower temperature. Only thresholds tell the two apart, so it may still rise in step with the dose. Up to 400 °C the film is etched as RuO3 in only some functionals (375 to 400 °C in RPBE), so that may be their error. At 375 °C that gas's vapour pressure is about 1e-7 Pa in rev-vdW-DF2, 1e-12 Pa in r²SCAN+rVV10, 1e-7 Pa in optB88-vdW and 1e4 Pa in RPBE.", "rev-vdW-DF2": 823.0, "r²SCAN+rVV10": 898.0, "optB88-vdW": 873.0}, {"member": "RuOF4", "note": "None up to 923 K in r²SCAN+rVV10 and RPBE. With shared crowding, none. At 600 °C rev-vdW-DF2 favours solid RuO2 after RuOF4, by 0.23 eV an atom; and C after chd, by 0.94 eV an atom. The model keeps such atoms on top, for another dose to remove, so a real film may be less pure, or that solid. RuF4 (which is assumed to be as volatile as RhF4) leaves as fast as its vapour pressure in the model allows at 100 °C in rev-vdW-DF2; 150 to 175 °C in r²SCAN+rVV10. That rate is an upper bound, and the pressure can be several powers of ten off, so any etching, onset or end of growth there is unsure. Up to 400 °C the film is etched as RuOF3 (which is assumed to be as volatile as MoOF3) in only some functionals (350 to 400 °C in RPBE), so that may be their error.", "rev-vdW-DF2": 873.0, "optB88-vdW": 923.0}, {"member": "[RuCl2(CO)3]2", "note": "With shared crowding, 573 K. The precursor's carbon has no sink in the model's main runs, so any that stays shuts the face, and limits the growth by assumption. A lack of deposition by the precursor alone, or a window's upper end, is therefore no sign that it's stable. In the other limit, if its carbon can also become graphite with no barrier, which may be too easy, the precursor alone first goes on depositing at 300 °C in rev-vdW-DF2. Only bare C atoms and chains become graphite, so any other fragments can jam the face, and delay that by over 100 K. RuCl3 (which is assumed to be as volatile as RuI3) leaves as fast as its vapour pressure in the model allows at 425 to 475 °C in rev-vdW-DF2; 375 to 550 °C in r²SCAN+rVV10; 425 to 525 °C in optB88-vdW. That rate is an upper bound, and the pressure can be several powers of ten off, so any etching, onset or end of growth there is unsure. ", "rev-vdW-DF2": 548.0, "r²SCAN+rVV10": 623.0, "optB88-vdW": 573.0}]}, {"quantity": "the lowest temperature at which the precursor by itself goes on depositing its metal, or a carbide, nitride, oxide or phosphide of it, in K", "methods_and_checks": ["Our own mean-field simulations of thermal ALD on one face of the film, every 25 °C from 50 to 650 °C, with rate constants from plane-wave DFT: rev-vdW-DF2's structures and vibrations, and each functional's single points. Doses are 10 Pa of the precursor for 2 s and 100 Pa of each co-reactant for 10 s. optB88-vdW is close kin to rev-vdW-DF2, and RPBE has no dispersion, which can give a molecule a false barrier to landing. The model has only the film's own surface and buries free carbon only where a quantity says so, so it can miss the decomposition that ends a real window. It assumes that by-products never return, so that an uphill cycle can run, that a dose of Si or B limits itself, and that just one layer of a compound film can react in a cycle, and mixes freely. It also assumes that H and a co-reactant's own species don't crowd the precursor's, though in DFT's layers they do. Many windows rest on that, so a note gives rev-vdW-DF2's value with shared crowding where it differs. Each cycle has its own list of steps, whose choice can change a carbon-bearing precursor's growth hundreds of times, and decide whether there is any. A full layer can jam, since a step's products need their whole size in it, which can give a false lack of growth. Growth can be very sensitive to those sizes: making one residue 7% smaller cut one cycle's a hundredfold, and giving fragments that differ only in H their own sizes, in place of one, moved some onsets by over 200 K, in several functionals alike. Growth counts as the film's where it's near its composition, the precursor doesn't go on depositing with its residues, and no one foreign solid stays favoured, with over one atom a nm² of its foreign elements on the face, through all the doses (in unlimited growth, the precursor's) of the last cycle, or of most of the last ones where they swing. One usually is after some dose, so a real film may be impure. Growth doesn't count as self-limited where a longer dose of the precursor, or of a co-reactant with Al or Zn, was found to raise the deposit steeply, to several layers. All four functionals put every checked deposition from a halide, a carbonyl or RuO4 too far uphill, by about half of its enthalpy's mean size, so a lack of growth, or etching, may be false even where they agree. This model missed our pass mark against published processes (70% of each outcome right, and temperatures within 50 K, better than guessing their median and 75% in order). So did an earlier version, whose cases guided its changes. It ran at its own doses, on flat faces, and is fitted to no case, but wasn't built blind to any. Growth counted, self-limited or not, at any temperature that the paper tried, unless one foreign solid stayed favoured. The figures are rev-vdW-DF2's. Its new cases are too few for a pass. Of 6 processes that grew the metal, it grew it in 3, but all of those are just old cases with one more dose. In 6 that grew an oxide or a nitride, it grew no metal, but nothing else either. For 7 precursors, its temperatures of decomposition were a mean 219 K from the published ones (42% of the absolute temperature; +162 K with its sign), or 120 K (23%; +40 K) if their carbon can become graphite, against 85 K for guessing their median. Many of the published ones are only upper bounds, and one is disputed. On the old cases, which are no test of the changes, it grew the metal in 19 of the 24 that did (RPBE in 4, and rev-vdW-DF2 in 2 if every adsorbate crowds every other), and wrongly in 3 of the 11 that didn't. It was off by 78 K (16%; +58 K) in 18 lowest reported temperatures of growth, against 47 K for guessing, and by 267 K (50%; +255 K) in 8 of decomposition, or 126 K (24%; +37 K) with graphite, against 86 K. Temperatures outside 50 to 650 °C count as those ends, and without graphite 9 of the 15 precursors didn't decompose below 650 °C. Most of the processes that grew the metal burn the ligands of Ru, Rh or Ir, and none confirms the model's growth from a chloride, or of a silicide or an aluminide. The model also missed our pass mark on published processes for Co, Cu, Ni, Pt, W and four nitrides, with no silicide or aluminide among them. They were listed beforehand, but the model was then changed after runs on closely related cycles, and a few weren't calculated. In rev-vdW-DF2 it grew the metal in 13 of 15 that did (7 if every adsorbate crowds every other, and 4 in RPBE), though two of those were only a Cu precursor's own decomposition. The count stayed at 13 until more of nitrogen's steps were added, which made it 14, but that came after these results had been seen, so the gain is no test. It grew the metal in just 2 of 12 more that had been set aside as poorer tests. It grew a conducting nitride in 2 of 10 that did, and only from 450 °C. Of 28 that gave an oxide, another nitride or nothing, it wrongly grew the conductor in 11 (4 with that crowding), and nothing in 14. With O₂ or O₃ as the only co-reactant, all 12 processes of Co, Cu, Ni and W really gave oxides, but it gave the metal in 7. It was off by a mean 122 K (23% of the absolute temperature; +89 K with its sign) in 11 lowest reported temperatures of growth, most of all on the nitrides, against 79 K for guessing their median. In 11 temperatures of decomposition, many only bounds and none on Cu or Ni, it was off by 264 K (51%; +264 K), or 135 K (26%; +84 K) with graphite, against 66 K. Those figures count as 650 °C the 2 that didn't grow below that, and the 7 that didn't decompose (1 with graphite)."], "members": [{"member": "Ru(C2H5)Cp(CO)2", "note": "No temperature can be given in rev-vdW-DF2, r²SCAN+rVV10, optB88-vdW and RPBE. The precursor's carbon has no sink in the model's main runs, so any that stays shuts the face, and limits the growth by assumption. A lack of deposition by the precursor alone, or a window's upper end, is therefore no sign that it's stable. In the other limit, if its carbon can also become graphite with no barrier, which may be too easy, the precursor alone first goes on depositing at 375 °C in rev-vdW-DF2. Only bare C atoms and chains become graphite, so any other fragments can jam the face, and delay that by over 100 K."}, {"member": "Ru(C6H6)(chd)", "note": "No temperature can be given in RPBE. Perhaps lower in rev-vdW-DF2, r²SCAN+rVV10 and optB88-vdW. The precursor's carbon has no sink in the model's main runs, so any that stays shuts the face, and limits the growth by assumption. A lack of deposition by the precursor alone, or a window's upper end, is therefore no sign that it's stable. In the other limit, if its carbon can also become graphite with no barrier, which may be too easy, the precursor alone first goes on depositing at 50 °C in rev-vdW-DF2. Only bare C atoms and chains become graphite, so any other fragments can jam the face, and delay that by over 100 K."}, {"member": "Ru(C6H6)(tmm)", "note": "No temperature can be given in rev-vdW-DF2, r²SCAN+rVV10, optB88-vdW and RPBE. The precursor's carbon has no sink in the model's main runs, so any that stays shuts the face, and limits the growth by assumption. A lack of deposition by the precursor alone, or a window's upper end, is therefore no sign that it's stable. In the other limit, if its carbon can also become graphite with no barrier, which may be too easy, the precursor alone first goes on depositing at 275 °C in rev-vdW-DF2. Only bare C atoms and chains become graphite, so any other fragments can jam the face, and delay that by over 100 K."}, {"member": "Ru(CH2CHCH2)2(cod)", "note": "No temperature can be given in rev-vdW-DF2, r²SCAN+rVV10, optB88-vdW and RPBE. The precursor's carbon has no sink in the model's main runs, so any that stays shuts the face, and limits the growth by assumption. A lack of deposition by the precursor alone, or a window's upper end, is therefore no sign that it's stable. In the other limit, if its carbon can also become graphite with no barrier, which may be too easy, the precursor alone first goes on depositing at 350 °C in rev-vdW-DF2. Only bare C atoms and chains become graphite, so any other fragments can jam the face, and delay that by over 100 K."}, {"member": "Ru(CH2CHCHCH2)(CO)3", "note": "No temperature can be given in r²SCAN+rVV10 and RPBE. With shared crowding, 873 K. As the precursor lands, a ligand already lets go of much of its hold on the metal, so its binding includes that, and its first barriers aren't those of the whole molecule. Whether a search finds such a form is partly chance, and can make similar precursors' binding differ by over 2 eV. The precursor's carbon has no sink in the model's main runs, so any that stays shuts the face, and limits the growth by assumption. A lack of deposition by the precursor alone, or a window's upper end, is therefore no sign that it's stable. In the other limit, if its carbon can also become graphite with no barrier, which may be too easy, the precursor alone first goes on depositing at 250 °C in rev-vdW-DF2. Only bare C atoms and chains become graphite, so any other fragments can jam the face, and delay that by over 100 K.", "rev-vdW-DF2": 898.0, "optB88-vdW": 848.0}, {"member": "Ru(CH2CHCHCH2)(PhEt)", "note": "No temperature can be given in rev-vdW-DF2, r²SCAN+rVV10, optB88-vdW and RPBE. As the precursor lands, a ligand already lets go of much of its hold on the metal, so its binding includes that, and its first barriers aren't those of the whole molecule. Whether a search finds such a form is partly chance, and can make similar precursors' binding differ by over 2 eV. The precursor's carbon has no sink in the model's main runs, so any that stays shuts the face, and limits the growth by assumption. A lack of deposition by the precursor alone, or a window's upper end, is therefore no sign that it's stable. In the other limit, if its carbon can also become graphite with no barrier, which may be too easy, the precursor alone first goes on depositing at 200 °C in rev-vdW-DF2. Only bare C atoms and chains become graphite, so any other fragments can jam the face, and delay that by over 100 K."}, {"member": "Ru(CH3)Cp(CO)2", "note": "No temperature can be given in rev-vdW-DF2, r²SCAN+rVV10, optB88-vdW and RPBE. The precursor's carbon has no sink in the model's main runs, so any that stays shuts the face, and limits the growth by assumption. A lack of deposition by the precursor alone, or a window's upper end, is therefore no sign that it's stable. In the other limit, if its carbon can also become graphite with no barrier, which may be too easy, the precursor alone first goes on depositing at 400 °C in rev-vdW-DF2. Only bare C atoms and chains become graphite, so any other fragments can jam the face, and delay that by over 100 K."}, {"member": "Ru(CO)5", "note": "Perhaps lower in optB88-vdW and RPBE. The precursor's carbon has no sink in the model's main runs, so any that stays shuts the face, and limits the growth by assumption. A lack of deposition by the precursor alone, or a window's upper end, is therefore no sign that it's stable. In the other limit, if its carbon can also become graphite with no barrier, which may be too easy, the precursor alone first goes on depositing at 75 °C in rev-vdW-DF2. Only bare C atoms and chains become graphite, so any other fragments can jam the face, and delay that by over 100 K.", "rev-vdW-DF2": 348.0, "r²SCAN+rVV10": 398.0}, {"member": "Ru(EtCp)(dmpd)", "note": "No temperature can be given in rev-vdW-DF2, r²SCAN+rVV10, optB88-vdW and RPBE. The precursor's carbon has no sink in the model's main runs, so any that stays shuts the face, and limits the growth by assumption. A lack of deposition by the precursor alone, or a window's upper end, is therefore no sign that it's stable. In the other limit, if its carbon can also become graphite with no barrier, which may be too easy, the precursor alone first goes on depositing at 250 °C in rev-vdW-DF2. Only bare C atoms and chains become graphite, so any other fragments can jam the face, and delay that by over 100 K."}, {"member": "Ru(EtCp)2", "note": "No temperature can be given in rev-vdW-DF2, r²SCAN+rVV10, optB88-vdW and RPBE. The precursor's carbon has no sink in the model's main runs, so any that stays shuts the face, and limits the growth by assumption. A lack of deposition by the precursor alone, or a window's upper end, is therefore no sign that it's stable. In the other limit, if its carbon can also become graphite with no barrier, which may be too easy, the precursor alone first goes on depositing at 250 °C in rev-vdW-DF2. Only bare C atoms and chains become graphite, so any other fragments can jam the face, and delay that by over 100 K."}, {"member": "Ru(Me-amd)2(CO)2", "note": "No temperature can be given in rev-vdW-DF2, r²SCAN+rVV10, optB88-vdW and RPBE. As the precursor lands, a ligand already lets go of much of its hold on the metal, so its binding includes that, and its first barriers aren't those of the whole molecule. Whether a search finds such a form is partly chance, and can make similar precursors' binding differ by over 2 eV. The precursor's carbon has no sink in the model's main runs, so any that stays shuts the face, and limits the growth by assumption. A lack of deposition by the precursor alone, or a window's upper end, is therefore no sign that it's stable. In the other limit, if its carbon can also become graphite with no barrier, which may be too easy, the precursor alone first goes on depositing at 175 °C in rev-vdW-DF2. Only bare C atoms and chains become graphite, so any other fragments can jam the face, and delay that by over 100 K."}, {"member": "Ru(MeCp)2", "note": "No temperature can be given in rev-vdW-DF2, r²SCAN+rVV10, optB88-vdW and RPBE. The precursor's carbon has no sink in the model's main runs, so any that stays shuts the face, and limits the growth by assumption. A lack of deposition by the precursor alone, or a window's upper end, is therefore no sign that it's stable. In the other limit, if its carbon can also become graphite with no barrier, which may be too easy, the precursor alone first goes on depositing at 375 °C in rev-vdW-DF2. Only bare C atoms and chains become graphite, so any other fragments can jam the face, and delay that by over 100 K."}, {"member": "Ru(PF3)5", "note": "None up to 923 K in rev-vdW-DF2 and RPBE.", "r²SCAN+rVV10": 748.0, "optB88-vdW": 648.0}, {"member": "Ru(PhEt)(chd)", "note": "No temperature can be given in rev-vdW-DF2, r²SCAN+rVV10 and RPBE. The precursor's carbon has no sink in the model's main runs, so any that stays shuts the face, and limits the growth by assumption. A lack of deposition by the precursor alone, or a window's upper end, is therefore no sign that it's stable. In the other limit, if its carbon can also become graphite with no barrier, which may be too easy, the precursor alone first goes on depositing at 225 °C in rev-vdW-DF2. Only bare C atoms and chains become graphite, so any other fragments can jam the face, and delay that by over 100 K.", "optB88-vdW": 773.0}, {"member": "Ru(acac)2(CO)2", "note": "No temperature can be given in rev-vdW-DF2, r²SCAN+rVV10, optB88-vdW and RPBE. The precursor's carbon has no sink in the model's main runs, so any that stays shuts the face, and limits the growth by assumption. A lack of deposition by the precursor alone, or a window's upper end, is therefore no sign that it's stable. In the other limit, if its carbon can also become graphite with no barrier, which may be too easy, the precursor alone first goes on depositing at 175 °C in rev-vdW-DF2. Only bare C atoms and chains become graphite, so any other fragments can jam the face, and delay that by over 100 K."}, {"member": "Ru(acac)3", "note": "No temperature can be given in rev-vdW-DF2, r²SCAN+rVV10, optB88-vdW and RPBE. The precursor's carbon has no sink in the model's main runs, so any that stays shuts the face, and limits the growth by assumption. A lack of deposition by the precursor alone, or a window's upper end, is therefore no sign that it's stable. In the other limit, if its carbon can also become graphite with no barrier, which may be too easy, the precursor alone first goes on depositing at 175 °C in rev-vdW-DF2. Only bare C atoms and chains become graphite, so any other fragments can jam the face, and delay that by over 100 K."}, {"member": "Ru(chd)(CO)3", "note": "The precursor's carbon has no sink in the model's main runs, so any that stays shuts the face, and limits the growth by assumption. A lack of deposition by the precursor alone, or a window's upper end, is therefore no sign that it's stable. In the other limit, if its carbon can also become graphite with no barrier, which may be too easy, the precursor alone first goes on depositing at 100 °C in rev-vdW-DF2. Only bare C atoms and chains become graphite, so any other fragments can jam the face, and delay that by over 100 K.", "optB88-vdW": 348.0}, {"member": "Ru(cod)(CO)3", "note": "No temperature can be given in rev-vdW-DF2, r²SCAN+rVV10 and RPBE. The precursor's carbon has no sink in the model's main runs, so any that stays shuts the face, and limits the growth by assumption. A lack of deposition by the precursor alone, or a window's upper end, is therefore no sign that it's stable. In the other limit, if its carbon can also become graphite with no barrier, which may be too easy, the precursor alone first goes on depositing at 325 °C in rev-vdW-DF2. Only bare C atoms and chains become graphite, so any other fragments can jam the face, and delay that by over 100 K.", "optB88-vdW": 923.0}, {"member": "Ru(cymene)(chd)", "note": "No temperature can be given in rev-vdW-DF2, r²SCAN+rVV10, optB88-vdW and RPBE. The precursor's carbon has no sink in the model's main runs, so any that stays shuts the face, and limits the growth by assumption. A lack of deposition by the precursor alone, or a window's upper end, is therefore no sign that it's stable. In the other limit, if its carbon can also become graphite with no barrier, which may be too easy, the precursor alone first goes on depositing at 250 °C in rev-vdW-DF2. Only bare C atoms and chains become graphite, so any other fragments can jam the face, and delay that by over 100 K."}, {"member": "Ru(cymene)(tmm)", "note": "No temperature can be given in rev-vdW-DF2, r²SCAN+rVV10, optB88-vdW and RPBE. The precursor's carbon has no sink in the model's main runs, so any that stays shuts the face, and limits the growth by assumption. A lack of deposition by the precursor alone, or a window's upper end, is therefore no sign that it's stable. In the other limit, if its carbon can also become graphite with no barrier, which may be too easy, the precursor alone first goes on depositing at 250 °C in rev-vdW-DF2. Only bare C atoms and chains become graphite, so any other fragments can jam the face, and delay that by over 100 K."}, {"member": "Ru(dmbd)(CO)3", "note": "No temperature can be given in RPBE. The precursor's carbon has no sink in the model's main runs, so any that stays shuts the face, and limits the growth by assumption. A lack of deposition by the precursor alone, or a window's upper end, is therefore no sign that it's stable. In the other limit, if its carbon can also become graphite with no barrier, which may be too easy, the precursor alone first goes on depositing at 275 °C in rev-vdW-DF2. Only bare C atoms and chains become graphite, so any other fragments can jam the face, and delay that by over 100 K.", "rev-vdW-DF2": 698.0, "r²SCAN+rVV10": 723.0, "optB88-vdW": 673.0}, {"member": "Ru(dmpd)2", "note": "No temperature can be given in rev-vdW-DF2, r²SCAN+rVV10, optB88-vdW and RPBE. The precursor's carbon has no sink in the model's main runs, so any that stays shuts the face, and limits the growth by assumption. A lack of deposition by the precursor alone, or a window's upper end, is therefore no sign that it's stable. In the other limit, if its carbon can also become graphite with no barrier, which may be too easy, the precursor alone first goes on depositing at 200 °C in rev-vdW-DF2. Only bare C atoms and chains become graphite, so any other fragments can jam the face, and delay that by over 100 K."}, {"member": "Ru(hfac)2(CO)2", "note": "No temperature can be given in rev-vdW-DF2, r²SCAN+rVV10, optB88-vdW and RPBE. The precursor's carbon has no sink in the model's main runs, so any that stays shuts the face, and limits the growth by assumption. A lack of deposition by the precursor alone, or a window's upper end, is therefore no sign that it's stable. In the other limit, if its carbon can also become graphite with no barrier, which may be too easy, the precursor alone still stops up to 650 °C in rev-vdW-DF2. Other residues, or fragments that don't reach bare C, can still shut the face, so that is no sign of stability either."}, {"member": "Ru(tmm)(CO)3", "note": "No temperature can be given in RPBE. With shared crowding, 598 K. The precursor's carbon has no sink in the model's main runs, so any that stays shuts the face, and limits the growth by assumption. A lack of deposition by the precursor alone, or a window's upper end, is therefore no sign that it's stable. In the other limit, if its carbon can also become graphite with no barrier, which may be too easy, the precursor alone first goes on depositing at 300 °C in rev-vdW-DF2. Only bare C atoms and chains become graphite, so any other fragments can jam the face, and delay that by over 100 K.", "rev-vdW-DF2": 623.0, "r²SCAN+rVV10": 648.0, "optB88-vdW": 598.0}, {"member": "Ru3(CO)12", "note": "Perhaps lower in RPBE. The precursor's carbon has no sink in the model's main runs, so any that stays shuts the face, and limits the growth by assumption. A lack of deposition by the precursor alone, or a window's upper end, is therefore no sign that it's stable. In the other limit, if its carbon can also become graphite with no barrier, which may be too easy, the precursor alone first goes on depositing at 100 °C in rev-vdW-DF2. Only bare C atoms and chains become graphite, so any other fragments can jam the face, and delay that by over 100 K.", "r²SCAN+rVV10": 398.0, "optB88-vdW": 348.0}, {"member": "RuCl4", "note": "RuCl3 (which is assumed to be as volatile as RuI3) leaves as fast as its vapour pressure in the model allows at 400 to 575 °C in rev-vdW-DF2; 350 to 600 °C in r²SCAN+rVV10; 425 to 600 °C in optB88-vdW. That rate is an upper bound, and the pressure can be several powers of ten off, so any etching, onset or end of growth there is unsure. Each functional takes free RuCl4 at its own lowest spin, with 0 unpaired electrons in rev-vdW-DF2, but 4 in r²SCAN+rVV10. On the face they all began from rev-vdW-DF2's spin, so one that favours another may bind it too weakly, by up to several tenths of an eV.", "rev-vdW-DF2": 498.0, "r²SCAN+rVV10": 573.0, "optB88-vdW": 498.0, "RPBE": 698.0}, {"member": "RuCp2", "note": "No temperature can be given in rev-vdW-DF2, r²SCAN+rVV10, optB88-vdW and RPBE. The precursor's carbon has no sink in the model's main runs, so any that stays shuts the face, and limits the growth by assumption. A lack of deposition by the precursor alone, or a window's upper end, is therefore no sign that it's stable. In the other limit, if its carbon can also become graphite with no barrier, which may be too easy, the precursor alone first goes on depositing at 375 °C in rev-vdW-DF2. Only bare C atoms and chains become graphite, so any other fragments can jam the face, and delay that by over 100 K."}, {"member": "RuF5", "note": "None up to 923 K in rev-vdW-DF2, r²SCAN+rVV10, optB88-vdW and RPBE. RuF4 (which is assumed to be as volatile as RhF4) leaves as fast as its vapour pressure in the model allows at 150 °C in optB88-vdW. That rate is an upper bound, and the pressure can be several powers of ten off, so any etching, onset or end of growth there is unsure."}, {"member": "RuH2(PF3)4", "note": "None up to 923 K in RPBE. Perhaps lower in rev-vdW-DF2, r²SCAN+rVV10 and optB88-vdW."}, {"member": "RuO4", "note": "None up to 923 K in rev-vdW-DF2 and RPBE. RuO3 leaves as fast as its vapour pressure in the model allows at 425 to 600 °C in rev-vdW-DF2; 625 °C in r²SCAN+rVV10; 450 to 650 °C in optB88-vdW. That rate is an upper bound, and the pressure can be several powers of ten off, so any etching, onset or end of growth there is unsure.", "r²SCAN+rVV10": 823.0, "optB88-vdW": 898.0}, {"member": "RuOF4", "note": "None up to 923 K in rev-vdW-DF2, r²SCAN+rVV10, optB88-vdW and RPBE. RuF4 (which is assumed to be as volatile as RhF4) leaves as fast as its vapour pressure in the model allows at 100 °C in rev-vdW-DF2; 175 °C in r²SCAN+rVV10. That rate is an upper bound, and the pressure can be several powers of ten off, so any etching, onset or end of growth there is unsure."}, {"member": "[RuCl2(CO)3]2", "note": "The precursor's carbon has no sink in the model's main runs, so any that stays shuts the face, and limits the growth by assumption. A lack of deposition by the precursor alone, or a window's upper end, is therefore no sign that it's stable. In the other limit, if its carbon can also become graphite with no barrier, which may be too easy, the precursor alone first goes on depositing at 300 °C in rev-vdW-DF2. Only bare C atoms and chains become graphite, so any other fragments can jam the face, and delay that by over 100 K. RuCl3 (which is assumed to be as volatile as RuI3) leaves as fast as its vapour pressure in the model allows at 425 to 475 °C in rev-vdW-DF2; 375 to 550 °C in r²SCAN+rVV10; 425 to 525 °C in optB88-vdW. That rate is an upper bound, and the pressure can be several powers of ten off, so any etching, onset or end of growth there is unsure.", "rev-vdW-DF2": 573.0, "r²SCAN+rVV10": 623.0, "optB88-vdW": 598.0, "RPBE": 623.0}]}, {"quantity": "the lowest temperature at which one dose of the precursor by itself leaves a C atom a nm² in broken ligands, in K", "methods_and_checks": ["Our own mean-field simulations of thermal ALD on one face of the film, every 25 °C from 50 to 650 °C, with rate constants from plane-wave DFT: rev-vdW-DF2's structures and vibrations, and each functional's single points. Doses are 10 Pa of the precursor for 2 s and 100 Pa of each co-reactant for 10 s. optB88-vdW is close kin to rev-vdW-DF2, and RPBE has no dispersion, which can give a molecule a false barrier to landing. The model has only the film's own surface and buries free carbon only where a quantity says so, so it can miss the decomposition that ends a real window. It assumes that by-products never return, so that an uphill cycle can run, that a dose of Si or B limits itself, and that just one layer of a compound film can react in a cycle, and mixes freely. It also assumes that H and a co-reactant's own species don't crowd the precursor's, though in DFT's layers they do. Many windows rest on that, so a note gives rev-vdW-DF2's value with shared crowding where it differs. Each cycle has its own list of steps, whose choice can change a carbon-bearing precursor's growth hundreds of times, and decide whether there is any. A full layer can jam, since a step's products need their whole size in it, which can give a false lack of growth. Growth can be very sensitive to those sizes: making one residue 7% smaller cut one cycle's a hundredfold, and giving fragments that differ only in H their own sizes, in place of one, moved some onsets by over 200 K, in several functionals alike. Growth counts as the film's where it's near its composition, the precursor doesn't go on depositing with its residues, and no one foreign solid stays favoured, with over one atom a nm² of its foreign elements on the face, through all the doses (in unlimited growth, the precursor's) of the last cycle, or of most of the last ones where they swing. One usually is after some dose, so a real film may be impure. Growth doesn't count as self-limited where a longer dose of the precursor, or of a co-reactant with Al or Zn, was found to raise the deposit steeply, to several layers. All four functionals put every checked deposition from a halide, a carbonyl or RuO4 too far uphill, by about half of its enthalpy's mean size, so a lack of growth, or etching, may be false even where they agree. This model missed our pass mark against published processes (70% of each outcome right, and temperatures within 50 K, better than guessing their median and 75% in order). So did an earlier version, whose cases guided its changes. It ran at its own doses, on flat faces, and is fitted to no case, but wasn't built blind to any. Growth counted, self-limited or not, at any temperature that the paper tried, unless one foreign solid stayed favoured. The figures are rev-vdW-DF2's. Its new cases are too few for a pass. Of 6 processes that grew the metal, it grew it in 3, but all of those are just old cases with one more dose. In 6 that grew an oxide or a nitride, it grew no metal, but nothing else either. For 7 precursors, its temperatures of decomposition were a mean 219 K from the published ones (42% of the absolute temperature; +162 K with its sign), or 120 K (23%; +40 K) if their carbon can become graphite, against 85 K for guessing their median. Many of the published ones are only upper bounds, and one is disputed. On the old cases, which are no test of the changes, it grew the metal in 19 of the 24 that did (RPBE in 4, and rev-vdW-DF2 in 2 if every adsorbate crowds every other), and wrongly in 3 of the 11 that didn't. It was off by 78 K (16%; +58 K) in 18 lowest reported temperatures of growth, against 47 K for guessing, and by 267 K (50%; +255 K) in 8 of decomposition, or 126 K (24%; +37 K) with graphite, against 86 K. Temperatures outside 50 to 650 °C count as those ends, and without graphite 9 of the 15 precursors didn't decompose below 650 °C. Most of the processes that grew the metal burn the ligands of Ru, Rh or Ir, and none confirms the model's growth from a chloride, or of a silicide or an aluminide. The model also missed our pass mark on published processes for Co, Cu, Ni, Pt, W and four nitrides, with no silicide or aluminide among them. They were listed beforehand, but the model was then changed after runs on closely related cycles, and a few weren't calculated. In rev-vdW-DF2 it grew the metal in 13 of 15 that did (7 if every adsorbate crowds every other, and 4 in RPBE), though two of those were only a Cu precursor's own decomposition. The count stayed at 13 until more of nitrogen's steps were added, which made it 14, but that came after these results had been seen, so the gain is no test. It grew the metal in just 2 of 12 more that had been set aside as poorer tests. It grew a conducting nitride in 2 of 10 that did, and only from 450 °C. Of 28 that gave an oxide, another nitride or nothing, it wrongly grew the conductor in 11 (4 with that crowding), and nothing in 14. With O₂ or O₃ as the only co-reactant, all 12 processes of Co, Cu, Ni and W really gave oxides, but it gave the metal in 7. It was off by a mean 122 K (23% of the absolute temperature; +89 K with its sign) in 11 lowest reported temperatures of growth, most of all on the nitrides, against 79 K for guessing their median. In 11 temperatures of decomposition, many only bounds and none on Cu or Ni, it was off by 264 K (51%; +264 K), or 135 K (26%; +84 K) with graphite, against 66 K. Those figures count as 650 °C the 2 that didn't grow below that, and the 7 that didn't decompose (1 with graphite)."], "members": [{"member": "Ru(C2H5)Cp(CO)2", "note": "Perhaps lower in rev-vdW-DF2, r²SCAN+rVV10, optB88-vdW and RPBE. The precursor's carbon has no sink in the model's main runs, so any that stays shuts the face, and limits the growth by assumption. A lack of deposition by the precursor alone, or a window's upper end, is therefore no sign that it's stable. In the other limit, if its carbon can also become graphite with no barrier, which may be too easy, the precursor alone first goes on depositing at 375 °C in rev-vdW-DF2. Only bare C atoms and chains become graphite, so any other fragments can jam the face, and delay that by over 100 K."}, {"member": "Ru(C6H6)(chd)", "note": "None up to 923 K in RPBE. Perhaps lower in rev-vdW-DF2, r²SCAN+rVV10 and optB88-vdW. The precursor's carbon has no sink in the model's main runs, so any that stays shuts the face, and limits the growth by assumption. A lack of deposition by the precursor alone, or a window's upper end, is therefore no sign that it's stable. In the other limit, if its carbon can also become graphite with no barrier, which may be too easy, the precursor alone first goes on depositing at 50 °C in rev-vdW-DF2. Only bare C atoms and chains become graphite, so any other fragments can jam the face, and delay that by over 100 K."}, {"member": "Ru(C6H6)(tmm)", "note": "None up to 923 K in RPBE. Perhaps lower in rev-vdW-DF2, r²SCAN+rVV10 and optB88-vdW. The precursor's carbon has no sink in the model's main runs, so any that stays shuts the face, and limits the growth by assumption. A lack of deposition by the precursor alone, or a window's upper end, is therefore no sign that it's stable. In the other limit, if its carbon can also become graphite with no barrier, which may be too easy, the precursor alone first goes on depositing at 275 °C in rev-vdW-DF2. Only bare C atoms and chains become graphite, so any other fragments can jam the face, and delay that by over 100 K."}, {"member": "Ru(CH2CHCH2)2(cod)", "note": "None up to 923 K in RPBE. Perhaps lower in rev-vdW-DF2, r²SCAN+rVV10 and optB88-vdW. The precursor's carbon has no sink in the model's main runs, so any that stays shuts the face, and limits the growth by assumption. A lack of deposition by the precursor alone, or a window's upper end, is therefore no sign that it's stable. In the other limit, if its carbon can also become graphite with no barrier, which may be too easy, the precursor alone first goes on depositing at 350 °C in rev-vdW-DF2. Only bare C atoms and chains become graphite, so any other fragments can jam the face, and delay that by over 100 K."}, {"member": "Ru(CH2CHCHCH2)(CO)3", "note": "Perhaps lower in rev-vdW-DF2, r²SCAN+rVV10, optB88-vdW and RPBE. As the precursor lands, a ligand already lets go of much of its hold on the metal, so its binding includes that, and its first barriers aren't those of the whole molecule. Whether a search finds such a form is partly chance, and can make similar precursors' binding differ by over 2 eV. The precursor's carbon has no sink in the model's main runs, so any that stays shuts the face, and limits the growth by assumption. A lack of deposition by the precursor alone, or a window's upper end, is therefore no sign that it's stable. In the other limit, if its carbon can also become graphite with no barrier, which may be too easy, the precursor alone first goes on depositing at 250 °C in rev-vdW-DF2. Only bare C atoms and chains become graphite, so any other fragments can jam the face, and delay that by over 100 K."}, {"member": "Ru(CH2CHCHCH2)(PhEt)", "note": "Perhaps lower in rev-vdW-DF2, r²SCAN+rVV10, optB88-vdW and RPBE. As the precursor lands, a ligand already lets go of much of its hold on the metal, so its binding includes that, and its first barriers aren't those of the whole molecule. Whether a search finds such a form is partly chance, and can make similar precursors' binding differ by over 2 eV. The precursor's carbon has no sink in the model's main runs, so any that stays shuts the face, and limits the growth by assumption. A lack of deposition by the precursor alone, or a window's upper end, is therefore no sign that it's stable. In the other limit, if its carbon can also become graphite with no barrier, which may be too easy, the precursor alone first goes on depositing at 200 °C in rev-vdW-DF2. Only bare C atoms and chains become graphite, so any other fragments can jam the face, and delay that by over 100 K."}, {"member": "Ru(CH3)Cp(CO)2", "note": "Perhaps lower in rev-vdW-DF2, r²SCAN+rVV10, optB88-vdW and RPBE. The precursor's carbon has no sink in the model's main runs, so any that stays shuts the face, and limits the growth by assumption. A lack of deposition by the precursor alone, or a window's upper end, is therefore no sign that it's stable. In the other limit, if its carbon can also become graphite with no barrier, which may be too easy, the precursor alone first goes on depositing at 400 °C in rev-vdW-DF2. Only bare C atoms and chains become graphite, so any other fragments can jam the face, and delay that by over 100 K."}, {"member": "Ru(CO)5", "note": "None up to 923 K in RPBE. The precursor's carbon has no sink in the model's main runs, so any that stays shuts the face, and limits the growth by assumption. A lack of deposition by the precursor alone, or a window's upper end, is therefore no sign that it's stable. In the other limit, if its carbon can also become graphite with no barrier, which may be too easy, the precursor alone first goes on depositing at 75 °C in rev-vdW-DF2. Only bare C atoms and chains become graphite, so any other fragments can jam the face, and delay that by over 100 K.", "rev-vdW-DF2": 848.0, "r²SCAN+rVV10": 898.0, "optB88-vdW": 848.0}, {"member": "Ru(EtCp)(dmpd)", "note": "None up to 923 K in RPBE. Perhaps lower in rev-vdW-DF2, r²SCAN+rVV10 and optB88-vdW. The precursor's carbon has no sink in the model's main runs, so any that stays shuts the face, and limits the growth by assumption. A lack of deposition by the precursor alone, or a window's upper end, is therefore no sign that it's stable. In the other limit, if its carbon can also become graphite with no barrier, which may be too easy, the precursor alone first goes on depositing at 250 °C in rev-vdW-DF2. Only bare C atoms and chains become graphite, so any other fragments can jam the face, and delay that by over 100 K."}, {"member": "Ru(EtCp)2", "note": "None up to 923 K in RPBE. Perhaps lower in rev-vdW-DF2, r²SCAN+rVV10 and optB88-vdW. The precursor's carbon has no sink in the model's main runs, so any that stays shuts the face, and limits the growth by assumption. A lack of deposition by the precursor alone, or a window's upper end, is therefore no sign that it's stable. In the other limit, if its carbon can also become graphite with no barrier, which may be too easy, the precursor alone first goes on depositing at 250 °C in rev-vdW-DF2. Only bare C atoms and chains become graphite, so any other fragments can jam the face, and delay that by over 100 K."}, {"member": "Ru(Me-amd)2(CO)2", "note": "Perhaps lower in rev-vdW-DF2, r²SCAN+rVV10, optB88-vdW and RPBE. As the precursor lands, a ligand already lets go of much of its hold on the metal, so its binding includes that, and its first barriers aren't those of the whole molecule. Whether a search finds such a form is partly chance, and can make similar precursors' binding differ by over 2 eV. The precursor's carbon has no sink in the model's main runs, so any that stays shuts the face, and limits the growth by assumption. A lack of deposition by the precursor alone, or a window's upper end, is therefore no sign that it's stable. In the other limit, if its carbon can also become graphite with no barrier, which may be too easy, the precursor alone first goes on depositing at 175 °C in rev-vdW-DF2. Only bare C atoms and chains become graphite, so any other fragments can jam the face, and delay that by over 100 K."}, {"member": "Ru(MeCp)2", "note": "None up to 923 K in RPBE. Perhaps lower in rev-vdW-DF2, r²SCAN+rVV10 and optB88-vdW. The precursor's carbon has no sink in the model's main runs, so any that stays shuts the face, and limits the growth by assumption. A lack of deposition by the precursor alone, or a window's upper end, is therefore no sign that it's stable. In the other limit, if its carbon can also become graphite with no barrier, which may be too easy, the precursor alone first goes on depositing at 375 °C in rev-vdW-DF2. Only bare C atoms and chains become graphite, so any other fragments can jam the face, and delay that by over 100 K."}, {"member": "Ru(PhEt)(chd)", "note": "None up to 923 K in RPBE. Perhaps lower in rev-vdW-DF2, r²SCAN+rVV10 and optB88-vdW. The precursor's carbon has no sink in the model's main runs, so any that stays shuts the face, and limits the growth by assumption. A lack of deposition by the precursor alone, or a window's upper end, is therefore no sign that it's stable. In the other limit, if its carbon can also become graphite with no barrier, which may be too easy, the precursor alone first goes on depositing at 225 °C in rev-vdW-DF2. Only bare C atoms and chains become graphite, so any other fragments can jam the face, and delay that by over 100 K."}, {"member": "Ru(acac)2(CO)2", "note": "None up to 923 K in RPBE. Perhaps lower in rev-vdW-DF2, r²SCAN+rVV10 and optB88-vdW. The precursor's carbon has no sink in the model's main runs, so any that stays shuts the face, and limits the growth by assumption. A lack of deposition by the precursor alone, or a window's upper end, is therefore no sign that it's stable. In the other limit, if its carbon can also become graphite with no barrier, which may be too easy, the precursor alone first goes on depositing at 175 °C in rev-vdW-DF2. Only bare C atoms and chains become graphite, so any other fragments can jam the face, and delay that by over 100 K."}, {"member": "Ru(acac)3", "note": "None up to 923 K in RPBE. Perhaps lower in rev-vdW-DF2, r²SCAN+rVV10 and optB88-vdW. The precursor's carbon has no sink in the model's main runs, so any that stays shuts the face, and limits the growth by assumption. A lack of deposition by the precursor alone, or a window's upper end, is therefore no sign that it's stable. In the other limit, if its carbon can also become graphite with no barrier, which may be too easy, the precursor alone first goes on depositing at 175 °C in rev-vdW-DF2. Only bare C atoms and chains become graphite, so any other fragments can jam the face, and delay that by over 100 K."}, {"member": "Ru(chd)(CO)3", "note": "The precursor's carbon has no sink in the model's main runs, so any that stays shuts the face, and limits the growth by assumption. A lack of deposition by the precursor alone, or a window's upper end, is therefore no sign that it's stable. In the other limit, if its carbon can also become graphite with no barrier, which may be too easy, the precursor alone first goes on depositing at 100 °C in rev-vdW-DF2. Only bare C atoms and chains become graphite, so any other fragments can jam the face, and delay that by over 100 K.", "rev-vdW-DF2": 598.0, "r²SCAN+rVV10": 623.0, "optB88-vdW": 573.0}, {"member": "Ru(cod)(CO)3", "note": "Perhaps lower in rev-vdW-DF2, r²SCAN+rVV10, optB88-vdW and RPBE. The precursor's carbon has no sink in the model's main runs, so any that stays shuts the face, and limits the growth by assumption. A lack of deposition by the precursor alone, or a window's upper end, is therefore no sign that it's stable. In the other limit, if its carbon can also become graphite with no barrier, which may be too easy, the precursor alone first goes on depositing at 325 °C in rev-vdW-DF2. Only bare C atoms and chains become graphite, so any other fragments can jam the face, and delay that by over 100 K."}, {"member": "Ru(cymene)(chd)", "note": "None up to 923 K in RPBE. Perhaps lower in rev-vdW-DF2, r²SCAN+rVV10 and optB88-vdW. The precursor's carbon has no sink in the model's main runs, so any that stays shuts the face, and limits the growth by assumption. A lack of deposition by the precursor alone, or a window's upper end, is therefore no sign that it's stable. In the other limit, if its carbon can also become graphite with no barrier, which may be too easy, the precursor alone first goes on depositing at 250 °C in rev-vdW-DF2. Only bare C atoms and chains become graphite, so any other fragments can jam the face, and delay that by over 100 K."}, {"member": "Ru(cymene)(tmm)", "note": "None up to 923 K in RPBE. Perhaps lower in rev-vdW-DF2, r²SCAN+rVV10 and optB88-vdW. The precursor's carbon has no sink in the model's main runs, so any that stays shuts the face, and limits the growth by assumption. A lack of deposition by the precursor alone, or a window's upper end, is therefore no sign that it's stable. In the other limit, if its carbon can also become graphite with no barrier, which may be too easy, the precursor alone first goes on depositing at 250 °C in rev-vdW-DF2. Only bare C atoms and chains become graphite, so any other fragments can jam the face, and delay that by over 100 K."}, {"member": "Ru(dmbd)(CO)3", "note": "Perhaps lower in rev-vdW-DF2, r²SCAN+rVV10, optB88-vdW and RPBE. The precursor's carbon has no sink in the model's main runs, so any that stays shuts the face, and limits the growth by assumption. A lack of deposition by the precursor alone, or a window's upper end, is therefore no sign that it's stable. In the other limit, if its carbon can also become graphite with no barrier, which may be too easy, the precursor alone first goes on depositing at 275 °C in rev-vdW-DF2. Only bare C atoms and chains become graphite, so any other fragments can jam the face, and delay that by over 100 K."}, {"member": "Ru(dmpd)2", "note": "None up to 923 K in RPBE. Perhaps lower in rev-vdW-DF2, r²SCAN+rVV10 and optB88-vdW. The precursor's carbon has no sink in the model's main runs, so any that stays shuts the face, and limits the growth by assumption. A lack of deposition by the precursor alone, or a window's upper end, is therefore no sign that it's stable. In the other limit, if its carbon can also become graphite with no barrier, which may be too easy, the precursor alone first goes on depositing at 200 °C in rev-vdW-DF2. Only bare C atoms and chains become graphite, so any other fragments can jam the face, and delay that by over 100 K."}, {"member": "Ru(hfac)2(CO)2", "note": "None up to 923 K in RPBE. Perhaps lower in optB88-vdW. The precursor's carbon has no sink in the model's main runs, so any that stays shuts the face, and limits the growth by assumption. A lack of deposition by the precursor alone, or a window's upper end, is therefore no sign that it's stable. In the other limit, if its carbon can also become graphite with no barrier, which may be too easy, the precursor alone still stops up to 650 °C in rev-vdW-DF2. Other residues, or fragments that don't reach bare C, can still shut the face, so that is no sign of stability either.", "rev-vdW-DF2": 348.0}, {"member": "Ru(tmm)(CO)3", "note": "Perhaps lower in rev-vdW-DF2, r²SCAN+rVV10, optB88-vdW and RPBE. The precursor's carbon has no sink in the model's main runs, so any that stays shuts the face, and limits the growth by assumption. A lack of deposition by the precursor alone, or a window's upper end, is therefore no sign that it's stable. In the other limit, if its carbon can also become graphite with no barrier, which may be too easy, the precursor alone first goes on depositing at 300 °C in rev-vdW-DF2. Only bare C atoms and chains become graphite, so any other fragments can jam the face, and delay that by over 100 K."}, {"member": "Ru3(CO)12", "note": "None up to 923 K in RPBE. The precursor's carbon has no sink in the model's main runs, so any that stays shuts the face, and limits the growth by assumption. A lack of deposition by the precursor alone, or a window's upper end, is therefore no sign that it's stable. In the other limit, if its carbon can also become graphite with no barrier, which may be too easy, the precursor alone first goes on depositing at 100 °C in rev-vdW-DF2. Only bare C atoms and chains become graphite, so any other fragments can jam the face, and delay that by over 100 K.", "rev-vdW-DF2": 848.0, "r²SCAN+rVV10": 898.0, "optB88-vdW": 848.0}, {"member": "RuCp2", "note": "None up to 923 K in RPBE. Perhaps lower in rev-vdW-DF2, r²SCAN+rVV10 and optB88-vdW. The precursor's carbon has no sink in the model's main runs, so any that stays shuts the face, and limits the growth by assumption. A lack of deposition by the precursor alone, or a window's upper end, is therefore no sign that it's stable. In the other limit, if its carbon can also become graphite with no barrier, which may be too easy, the precursor alone first goes on depositing at 375 °C in rev-vdW-DF2. Only bare C atoms and chains become graphite, so any other fragments can jam the face, and delay that by over 100 K."}, {"member": "[RuCl2(CO)3]2", "note": "None up to 923 K in rev-vdW-DF2, r²SCAN+rVV10, optB88-vdW and RPBE. The precursor's carbon has no sink in the model's main runs, so any that stays shuts the face, and limits the growth by assumption. A lack of deposition by the precursor alone, or a window's upper end, is therefore no sign that it's stable. In the other limit, if its carbon can also become graphite with no barrier, which may be too easy, the precursor alone first goes on depositing at 300 °C in rev-vdW-DF2. Only bare C atoms and chains become graphite, so any other fragments can jam the face, and delay that by over 100 K. RuCl3 (which is assumed to be as volatile as RuI3) leaves as fast as its vapour pressure in the model allows at 425 to 475 °C in rev-vdW-DF2; 375 to 550 °C in r²SCAN+rVV10; 425 to 525 °C in optB88-vdW. That rate is an upper bound, and the pressure can be several powers of ten off, so any etching, onset or end of growth there is unsure."}]}, {"quantity": "the lowest temperature at which the precursor by itself goes on depositing if its carbon can also become graphite with no barrier, in K", "methods_and_checks": ["Our own mean-field simulations of thermal ALD on one face of the film, every 25 °C from 50 to 650 °C, with rate constants from plane-wave DFT: rev-vdW-DF2's structures and vibrations, and each functional's single points. Doses are 10 Pa of the precursor for 2 s and 100 Pa of each co-reactant for 10 s. optB88-vdW is close kin to rev-vdW-DF2, and RPBE has no dispersion, which can give a molecule a false barrier to landing. The model has only the film's own surface and buries free carbon only where a quantity says so, so it can miss the decomposition that ends a real window. It assumes that by-products never return, so that an uphill cycle can run, that a dose of Si or B limits itself, and that just one layer of a compound film can react in a cycle, and mixes freely. It also assumes that H and a co-reactant's own species don't crowd the precursor's, though in DFT's layers they do. Many windows rest on that, so a note gives rev-vdW-DF2's value with shared crowding where it differs. Each cycle has its own list of steps, whose choice can change a carbon-bearing precursor's growth hundreds of times, and decide whether there is any. A full layer can jam, since a step's products need their whole size in it, which can give a false lack of growth. Growth can be very sensitive to those sizes: making one residue 7% smaller cut one cycle's a hundredfold, and giving fragments that differ only in H their own sizes, in place of one, moved some onsets by over 200 K, in several functionals alike. Growth counts as the film's where it's near its composition, the precursor doesn't go on depositing with its residues, and no one foreign solid stays favoured, with over one atom a nm² of its foreign elements on the face, through all the doses (in unlimited growth, the precursor's) of the last cycle, or of most of the last ones where they swing. One usually is after some dose, so a real film may be impure. Growth doesn't count as self-limited where a longer dose of the precursor, or of a co-reactant with Al or Zn, was found to raise the deposit steeply, to several layers. All four functionals put every checked deposition from a halide, a carbonyl or RuO4 too far uphill, by about half of its enthalpy's mean size, so a lack of growth, or etching, may be false even where they agree. This model missed our pass mark against published processes (70% of each outcome right, and temperatures within 50 K, better than guessing their median and 75% in order). So did an earlier version, whose cases guided its changes. It ran at its own doses, on flat faces, and is fitted to no case, but wasn't built blind to any. Growth counted, self-limited or not, at any temperature that the paper tried, unless one foreign solid stayed favoured. The figures are rev-vdW-DF2's. Its new cases are too few for a pass. Of 6 processes that grew the metal, it grew it in 3, but all of those are just old cases with one more dose. In 6 that grew an oxide or a nitride, it grew no metal, but nothing else either. For 7 precursors, its temperatures of decomposition were a mean 219 K from the published ones (42% of the absolute temperature; +162 K with its sign), or 120 K (23%; +40 K) if their carbon can become graphite, against 85 K for guessing their median. Many of the published ones are only upper bounds, and one is disputed. On the old cases, which are no test of the changes, it grew the metal in 19 of the 24 that did (RPBE in 4, and rev-vdW-DF2 in 2 if every adsorbate crowds every other), and wrongly in 3 of the 11 that didn't. It was off by 78 K (16%; +58 K) in 18 lowest reported temperatures of growth, against 47 K for guessing, and by 267 K (50%; +255 K) in 8 of decomposition, or 126 K (24%; +37 K) with graphite, against 86 K. Temperatures outside 50 to 650 °C count as those ends, and without graphite 9 of the 15 precursors didn't decompose below 650 °C. Most of the processes that grew the metal burn the ligands of Ru, Rh or Ir, and none confirms the model's growth from a chloride, or of a silicide or an aluminide. The model also missed our pass mark on published processes for Co, Cu, Ni, Pt, W and four nitrides, with no silicide or aluminide among them. They were listed beforehand, but the model was then changed after runs on closely related cycles, and a few weren't calculated. In rev-vdW-DF2 it grew the metal in 13 of 15 that did (7 if every adsorbate crowds every other, and 4 in RPBE), though two of those were only a Cu precursor's own decomposition. The count stayed at 13 until more of nitrogen's steps were added, which made it 14, but that came after these results had been seen, so the gain is no test. It grew the metal in just 2 of 12 more that had been set aside as poorer tests. It grew a conducting nitride in 2 of 10 that did, and only from 450 °C. Of 28 that gave an oxide, another nitride or nothing, it wrongly grew the conductor in 11 (4 with that crowding), and nothing in 14. With O₂ or O₃ as the only co-reactant, all 12 processes of Co, Cu, Ni and W really gave oxides, but it gave the metal in 7. It was off by a mean 122 K (23% of the absolute temperature; +89 K with its sign) in 11 lowest reported temperatures of growth, most of all on the nitrides, against 79 K for guessing their median. In 11 temperatures of decomposition, many only bounds and none on Cu or Ni, it was off by 264 K (51%; +264 K), or 135 K (26%; +84 K) with graphite, against 66 K. Those figures count as 650 °C the 2 that didn't grow below that, and the 7 that didn't decompose (1 with graphite)."], "members": [{"member": "Ru(C2H5)Cp(CO)2", "note": "The precursor's carbon has no sink in the model's main runs, so any that stays shuts the face, and limits the growth by assumption. A lack of deposition by the precursor alone, or a window's upper end, is therefore no sign that it's stable. In the other limit, if its carbon can also become graphite with no barrier, which may be too easy, the precursor alone first goes on depositing at 375 °C in rev-vdW-DF2. Only bare C atoms and chains become graphite, so any other fragments can jam the face, and delay that by over 100 K.", "rev-vdW-DF2": 648.0, "r²SCAN+rVV10": 673.0, "optB88-vdW": 623.0, "RPBE": 573.0}, {"member": "Ru(C6H6)(chd)", "note": "No temperature can be given in RPBE. Perhaps lower in rev-vdW-DF2, r²SCAN+rVV10 and optB88-vdW. The precursor's carbon has no sink in the model's main runs, so any that stays shuts the face, and limits the growth by assumption. A lack of deposition by the precursor alone, or a window's upper end, is therefore no sign that it's stable. In the other limit, if its carbon can also become graphite with no barrier, which may be too easy, the precursor alone first goes on depositing at 50 °C in rev-vdW-DF2. Only bare C atoms and chains become graphite, so any other fragments can jam the face, and delay that by over 100 K."}, {"member": "Ru(C6H6)(tmm)", "note": "No temperature can be given in RPBE. The precursor's carbon has no sink in the model's main runs, so any that stays shuts the face, and limits the growth by assumption. A lack of deposition by the precursor alone, or a window's upper end, is therefore no sign that it's stable. In the other limit, if its carbon can also become graphite with no barrier, which may be too easy, the precursor alone first goes on depositing at 275 °C in rev-vdW-DF2. Only bare C atoms and chains become graphite, so any other fragments can jam the face, and delay that by over 100 K.", "rev-vdW-DF2": 548.0, "r²SCAN+rVV10": 523.0, "optB88-vdW": 548.0}, {"member": "Ru(CH2CHCH2)2(cod)", "note": "No temperature can be given in RPBE. The precursor's carbon has no sink in the model's main runs, so any that stays shuts the face, and limits the growth by assumption. A lack of deposition by the precursor alone, or a window's upper end, is therefore no sign that it's stable. In the other limit, if its carbon can also become graphite with no barrier, which may be too easy, the precursor alone first goes on depositing at 350 °C in rev-vdW-DF2. Only bare C atoms and chains become graphite, so any other fragments can jam the face, and delay that by over 100 K.", "rev-vdW-DF2": 623.0, "r²SCAN+rVV10": 648.0, "optB88-vdW": 598.0}, {"member": "Ru(CH2CHCHCH2)(CO)3", "note": "As the precursor lands, a ligand already lets go of much of its hold on the metal, so its binding includes that, and its first barriers aren't those of the whole molecule. Whether a search finds such a form is partly chance, and can make similar precursors' binding differ by over 2 eV. The precursor's carbon has no sink in the model's main runs, so any that stays shuts the face, and limits the growth by assumption. A lack of deposition by the precursor alone, or a window's upper end, is therefore no sign that it's stable. In the other limit, if its carbon can also become graphite with no barrier, which may be too easy, the precursor alone first goes on depositing at 250 °C in rev-vdW-DF2. Only bare C atoms and chains become graphite, so any other fragments can jam the face, and delay that by over 100 K.", "rev-vdW-DF2": 523.0, "r²SCAN+rVV10": 523.0, "optB88-vdW": 523.0, "RPBE": 448.0}, {"member": "Ru(CH2CHCHCH2)(PhEt)", "note": "As the precursor lands, a ligand already lets go of much of its hold on the metal, so its binding includes that, and its first barriers aren't those of the whole molecule. Whether a search finds such a form is partly chance, and can make similar precursors' binding differ by over 2 eV. The precursor's carbon has no sink in the model's main runs, so any that stays shuts the face, and limits the growth by assumption. A lack of deposition by the precursor alone, or a window's upper end, is therefore no sign that it's stable. In the other limit, if its carbon can also become graphite with no barrier, which may be too easy, the precursor alone first goes on depositing at 200 °C in rev-vdW-DF2. Only bare C atoms and chains become graphite, so any other fragments can jam the face, and delay that by over 100 K.", "rev-vdW-DF2": 473.0, "r²SCAN+rVV10": 498.0, "optB88-vdW": 523.0, "RPBE": 448.0}, {"member": "Ru(CH3)Cp(CO)2", "note": "With shared crowding, 648 K. The precursor's carbon has no sink in the model's main runs, so any that stays shuts the face, and limits the growth by assumption. A lack of deposition by the precursor alone, or a window's upper end, is therefore no sign that it's stable. In the other limit, if its carbon can also become graphite with no barrier, which may be too easy, the precursor alone first goes on depositing at 400 °C in rev-vdW-DF2. Only bare C atoms and chains become graphite, so any other fragments can jam the face, and delay that by over 100 K.", "rev-vdW-DF2": 673.0, "r²SCAN+rVV10": 723.0, "optB88-vdW": 673.0, "RPBE": 573.0}, {"member": "Ru(CO)5", "note": "Perhaps lower in optB88-vdW and RPBE. The precursor's carbon has no sink in the model's main runs, so any that stays shuts the face, and limits the growth by assumption. A lack of deposition by the precursor alone, or a window's upper end, is therefore no sign that it's stable. In the other limit, if its carbon can also become graphite with no barrier, which may be too easy, the precursor alone first goes on depositing at 75 °C in rev-vdW-DF2. Only bare C atoms and chains become graphite, so any other fragments can jam the face, and delay that by over 100 K.", "rev-vdW-DF2": 348.0, "r²SCAN+rVV10": 398.0}, {"member": "Ru(EtCp)(dmpd)", "note": "No temperature can be given in RPBE. The precursor's carbon has no sink in the model's main runs, so any that stays shuts the face, and limits the growth by assumption. A lack of deposition by the precursor alone, or a window's upper end, is therefore no sign that it's stable. In the other limit, if its carbon can also become graphite with no barrier, which may be too easy, the precursor alone first goes on depositing at 250 °C in rev-vdW-DF2. Only bare C atoms and chains become graphite, so any other fragments can jam the face, and delay that by over 100 K.", "rev-vdW-DF2": 523.0, "r²SCAN+rVV10": 548.0, "optB88-vdW": 523.0}, {"member": "Ru(EtCp)2", "note": "No temperature can be given in RPBE. With shared crowding, 548 K. The precursor's carbon has no sink in the model's main runs, so any that stays shuts the face, and limits the growth by assumption. A lack of deposition by the precursor alone, or a window's upper end, is therefore no sign that it's stable. In the other limit, if its carbon can also become graphite with no barrier, which may be too easy, the precursor alone first goes on depositing at 250 °C in rev-vdW-DF2. Only bare C atoms and chains become graphite, so any other fragments can jam the face, and delay that by over 100 K.", "rev-vdW-DF2": 523.0, "r²SCAN+rVV10": 523.0, "optB88-vdW": 523.0}, {"member": "Ru(Me-amd)2(CO)2", "note": "No temperature can be given in RPBE. As the precursor lands, a ligand already lets go of much of its hold on the metal, so its binding includes that, and its first barriers aren't those of the whole molecule. Whether a search finds such a form is partly chance, and can make similar precursors' binding differ by over 2 eV. The precursor's carbon has no sink in the model's main runs, so any that stays shuts the face, and limits the growth by assumption. A lack of deposition by the precursor alone, or a window's upper end, is therefore no sign that it's stable. In the other limit, if its carbon can also become graphite with no barrier, which may be too easy, the precursor alone first goes on depositing at 175 °C in rev-vdW-DF2. Only bare C atoms and chains become graphite, so any other fragments can jam the face, and delay that by over 100 K.", "rev-vdW-DF2": 448.0, "r²SCAN+rVV10": 473.0, "optB88-vdW": 448.0}, {"member": "Ru(MeCp)2", "note": "No temperature can be given in RPBE. The precursor's carbon has no sink in the model's main runs, so any that stays shuts the face, and limits the growth by assumption. A lack of deposition by the precursor alone, or a window's upper end, is therefore no sign that it's stable. In the other limit, if its carbon can also become graphite with no barrier, which may be too easy, the precursor alone first goes on depositing at 375 °C in rev-vdW-DF2. Only bare C atoms and chains become graphite, so any other fragments can jam the face, and delay that by over 100 K.", "rev-vdW-DF2": 648.0, "r²SCAN+rVV10": 698.0, "optB88-vdW": 648.0}, {"member": "Ru(PhEt)(chd)", "note": "No temperature can be given in RPBE. With shared crowding, 523 K. The precursor's carbon has no sink in the model's main runs, so any that stays shuts the face, and limits the growth by assumption. A lack of deposition by the precursor alone, or a window's upper end, is therefore no sign that it's stable. In the other limit, if its carbon can also become graphite with no barrier, which may be too easy, the precursor alone first goes on depositing at 225 °C in rev-vdW-DF2. Only bare C atoms and chains become graphite, so any other fragments can jam the face, and delay that by over 100 K.", "rev-vdW-DF2": 498.0, "r²SCAN+rVV10": 548.0, "optB88-vdW": 498.0}, {"member": "Ru(acac)2(CO)2", "note": "No temperature can be given in RPBE. The precursor's carbon has no sink in the model's main runs, so any that stays shuts the face, and limits the growth by assumption. A lack of deposition by the precursor alone, or a window's upper end, is therefore no sign that it's stable. In the other limit, if its carbon can also become graphite with no barrier, which may be too easy, the precursor alone first goes on depositing at 175 °C in rev-vdW-DF2. Only bare C atoms and chains become graphite, so any other fragments can jam the face, and delay that by over 100 K.", "rev-vdW-DF2": 448.0, "r²SCAN+rVV10": 473.0, "optB88-vdW": 423.0}, {"member": "Ru(acac)3", "note": "No temperature can be given in RPBE. The precursor's carbon has no sink in the model's main runs, so any that stays shuts the face, and limits the growth by assumption. A lack of deposition by the precursor alone, or a window's upper end, is therefore no sign that it's stable. In the other limit, if its carbon can also become graphite with no barrier, which may be too easy, the precursor alone first goes on depositing at 175 °C in rev-vdW-DF2. Only bare C atoms and chains become graphite, so any other fragments can jam the face, and delay that by over 100 K.", "rev-vdW-DF2": 448.0, "r²SCAN+rVV10": 498.0, "optB88-vdW": 448.0}, {"member": "Ru(chd)(CO)3", "note": "The precursor's carbon has no sink in the model's main runs, so any that stays shuts the face, and limits the growth by assumption. A lack of deposition by the precursor alone, or a window's upper end, is therefore no sign that it's stable. In the other limit, if its carbon can also become graphite with no barrier, which may be too easy, the precursor alone first goes on depositing at 100 °C in rev-vdW-DF2. Only bare C atoms and chains become graphite, so any other fragments can jam the face, and delay that by over 100 K.", "optB88-vdW": 348.0}, {"member": "Ru(cod)(CO)3", "note": "The precursor's carbon has no sink in the model's main runs, so any that stays shuts the face, and limits the growth by assumption. A lack of deposition by the precursor alone, or a window's upper end, is therefore no sign that it's stable. In the other limit, if its carbon can also become graphite with no barrier, which may be too easy, the precursor alone first goes on depositing at 325 °C in rev-vdW-DF2. Only bare C atoms and chains become graphite, so any other fragments can jam the face, and delay that by over 100 K.", "rev-vdW-DF2": 598.0, "r²SCAN+rVV10": 623.0, "optB88-vdW": 673.0, "RPBE": 698.0}, {"member": "Ru(cymene)(chd)", "note": "No temperature can be given in RPBE. The precursor's carbon has no sink in the model's main runs, so any that stays shuts the face, and limits the growth by assumption. A lack of deposition by the precursor alone, or a window's upper end, is therefore no sign that it's stable. In the other limit, if its carbon can also become graphite with no barrier, which may be too easy, the precursor alone first goes on depositing at 250 °C in rev-vdW-DF2. Only bare C atoms and chains become graphite, so any other fragments can jam the face, and delay that by over 100 K.", "rev-vdW-DF2": 523.0, "r²SCAN+rVV10": 573.0, "optB88-vdW": 498.0}, {"member": "Ru(cymene)(tmm)", "note": "No temperature can be given in RPBE. The precursor's carbon has no sink in the model's main runs, so any that stays shuts the face, and limits the growth by assumption. A lack of deposition by the precursor alone, or a window's upper end, is therefore no sign that it's stable. In the other limit, if its carbon can also become graphite with no barrier, which may be too easy, the precursor alone first goes on depositing at 250 °C in rev-vdW-DF2. Only bare C atoms and chains become graphite, so any other fragments can jam the face, and delay that by over 100 K.", "rev-vdW-DF2": 523.0, "r²SCAN+rVV10": 573.0, "optB88-vdW": 523.0}, {"member": "Ru(dmbd)(CO)3", "note": "With shared crowding, 573 K. The precursor's carbon has no sink in the model's main runs, so any that stays shuts the face, and limits the growth by assumption. A lack of deposition by the precursor alone, or a window's upper end, is therefore no sign that it's stable. In the other limit, if its carbon can also become graphite with no barrier, which may be too easy, the precursor alone first goes on depositing at 275 °C in rev-vdW-DF2. Only bare C atoms and chains become graphite, so any other fragments can jam the face, and delay that by over 100 K.", "rev-vdW-DF2": 548.0, "r²SCAN+rVV10": 548.0, "optB88-vdW": 548.0, "RPBE": 473.0}, {"member": "Ru(dmpd)2", "note": "No temperature can be given in RPBE. The precursor's carbon has no sink in the model's main runs, so any that stays shuts the face, and limits the growth by assumption. A lack of deposition by the precursor alone, or a window's upper end, is therefore no sign that it's stable. In the other limit, if its carbon can also become graphite with no barrier, which may be too easy, the precursor alone first goes on depositing at 200 °C in rev-vdW-DF2. Only bare C atoms and chains become graphite, so any other fragments can jam the face, and delay that by over 100 K.", "rev-vdW-DF2": 473.0, "r²SCAN+rVV10": 498.0, "optB88-vdW": 473.0}, {"member": "Ru(hfac)2(CO)2", "note": "No temperature can be given in rev-vdW-DF2, r²SCAN+rVV10, optB88-vdW and RPBE. The precursor's carbon has no sink in the model's main runs, so any that stays shuts the face, and limits the growth by assumption. A lack of deposition by the precursor alone, or a window's upper end, is therefore no sign that it's stable. In the other limit, if its carbon can also become graphite with no barrier, which may be too easy, the precursor alone still stops up to 650 °C in rev-vdW-DF2. Other residues, or fragments that don't reach bare C, can still shut the face, so that is no sign of stability either."}, {"member": "Ru(tmm)(CO)3", "note": "The precursor's carbon has no sink in the model's main runs, so any that stays shuts the face, and limits the growth by assumption. A lack of deposition by the precursor alone, or a window's upper end, is therefore no sign that it's stable. In the other limit, if its carbon can also become graphite with no barrier, which may be too easy, the precursor alone first goes on depositing at 300 °C in rev-vdW-DF2. Only bare C atoms and chains become graphite, so any other fragments can jam the face, and delay that by over 100 K.", "rev-vdW-DF2": 573.0, "r²SCAN+rVV10": 598.0, "optB88-vdW": 573.0, "RPBE": 473.0}, {"member": "Ru3(CO)12", "note": "Perhaps lower in RPBE. The precursor's carbon has no sink in the model's main runs, so any that stays shuts the face, and limits the growth by assumption. A lack of deposition by the precursor alone, or a window's upper end, is therefore no sign that it's stable. In the other limit, if its carbon can also become graphite with no barrier, which may be too easy, the precursor alone first goes on depositing at 100 °C in rev-vdW-DF2. Only bare C atoms and chains become graphite, so any other fragments can jam the face, and delay that by over 100 K.", "r²SCAN+rVV10": 398.0, "optB88-vdW": 348.0}, {"member": "RuCp2", "note": "No temperature can be given in RPBE. The precursor's carbon has no sink in the model's main runs, so any that stays shuts the face, and limits the growth by assumption. A lack of deposition by the precursor alone, or a window's upper end, is therefore no sign that it's stable. In the other limit, if its carbon can also become graphite with no barrier, which may be too easy, the precursor alone first goes on depositing at 375 °C in rev-vdW-DF2. Only bare C atoms and chains become graphite, so any other fragments can jam the face, and delay that by over 100 K.", "rev-vdW-DF2": 648.0, "r²SCAN+rVV10": 673.0, "optB88-vdW": 623.0}, {"member": "[RuCl2(CO)3]2", "note": "The precursor's carbon has no sink in the model's main runs, so any that stays shuts the face, and limits the growth by assumption. A lack of deposition by the precursor alone, or a window's upper end, is therefore no sign that it's stable. In the other limit, if its carbon can also become graphite with no barrier, which may be too easy, the precursor alone first goes on depositing at 300 °C in rev-vdW-DF2. Only bare C atoms and chains become graphite, so any other fragments can jam the face, and delay that by over 100 K. RuCl3 (which is assumed to be as volatile as RuI3) leaves as fast as its vapour pressure in the model allows at 425 to 475 °C in rev-vdW-DF2; 375 to 550 °C in r²SCAN+rVV10; 425 to 525 °C in optB88-vdW. That rate is an upper bound, and the pressure can be several powers of ten off, so any etching, onset or end of growth there is unsure.", "rev-vdW-DF2": 573.0, "r²SCAN+rVV10": 623.0, "optB88-vdW": 598.0, "RPBE": 623.0}]}, {"quantity": "the width of the film's window of self-limited growth up to 400 °C, in K (25 for each temperature in it)", "methods_and_checks": ["Our own mean-field simulations of thermal ALD on one face of the film, every 25 °C from 50 to 650 °C, with rate constants from plane-wave DFT: rev-vdW-DF2's structures and vibrations, and each functional's single points. Doses are 10 Pa of the precursor for 2 s and 100 Pa of each co-reactant for 10 s. optB88-vdW is close kin to rev-vdW-DF2, and RPBE has no dispersion, which can give a molecule a false barrier to landing. The model has only the film's own surface and buries free carbon only where a quantity says so, so it can miss the decomposition that ends a real window. It assumes that by-products never return, so that an uphill cycle can run, that a dose of Si or B limits itself, and that just one layer of a compound film can react in a cycle, and mixes freely. It also assumes that H and a co-reactant's own species don't crowd the precursor's, though in DFT's layers they do. Many windows rest on that, so a note gives rev-vdW-DF2's value with shared crowding where it differs. Each cycle has its own list of steps, whose choice can change a carbon-bearing precursor's growth hundreds of times, and decide whether there is any. A full layer can jam, since a step's products need their whole size in it, which can give a false lack of growth. Growth can be very sensitive to those sizes: making one residue 7% smaller cut one cycle's a hundredfold, and giving fragments that differ only in H their own sizes, in place of one, moved some onsets by over 200 K, in several functionals alike. Growth counts as the film's where it's near its composition, the precursor doesn't go on depositing with its residues, and no one foreign solid stays favoured, with over one atom a nm² of its foreign elements on the face, through all the doses (in unlimited growth, the precursor's) of the last cycle, or of most of the last ones where they swing. One usually is after some dose, so a real film may be impure. Growth doesn't count as self-limited where a longer dose of the precursor, or of a co-reactant with Al or Zn, was found to raise the deposit steeply, to several layers. All four functionals put every checked deposition from a halide, a carbonyl or RuO4 too far uphill, by about half of its enthalpy's mean size, so a lack of growth, or etching, may be false even where they agree. This model missed our pass mark against published processes (70% of each outcome right, and temperatures within 50 K, better than guessing their median and 75% in order). So did an earlier version, whose cases guided its changes. It ran at its own doses, on flat faces, and is fitted to no case, but wasn't built blind to any. Growth counted, self-limited or not, at any temperature that the paper tried, unless one foreign solid stayed favoured. The figures are rev-vdW-DF2's. Its new cases are too few for a pass. Of 6 processes that grew the metal, it grew it in 3, but all of those are just old cases with one more dose. In 6 that grew an oxide or a nitride, it grew no metal, but nothing else either. For 7 precursors, its temperatures of decomposition were a mean 219 K from the published ones (42% of the absolute temperature; +162 K with its sign), or 120 K (23%; +40 K) if their carbon can become graphite, against 85 K for guessing their median. Many of the published ones are only upper bounds, and one is disputed. On the old cases, which are no test of the changes, it grew the metal in 19 of the 24 that did (RPBE in 4, and rev-vdW-DF2 in 2 if every adsorbate crowds every other), and wrongly in 3 of the 11 that didn't. It was off by 78 K (16%; +58 K) in 18 lowest reported temperatures of growth, against 47 K for guessing, and by 267 K (50%; +255 K) in 8 of decomposition, or 126 K (24%; +37 K) with graphite, against 86 K. Temperatures outside 50 to 650 °C count as those ends, and without graphite 9 of the 15 precursors didn't decompose below 650 °C. Most of the processes that grew the metal burn the ligands of Ru, Rh or Ir, and none confirms the model's growth from a chloride, or of a silicide or an aluminide. The model also missed our pass mark on published processes for Co, Cu, Ni, Pt, W and four nitrides, with no silicide or aluminide among them. They were listed beforehand, but the model was then changed after runs on closely related cycles, and a few weren't calculated. In rev-vdW-DF2 it grew the metal in 13 of 15 that did (7 if every adsorbate crowds every other, and 4 in RPBE), though two of those were only a Cu precursor's own decomposition. The count stayed at 13 until more of nitrogen's steps were added, which made it 14, but that came after these results had been seen, so the gain is no test. It grew the metal in just 2 of 12 more that had been set aside as poorer tests. It grew a conducting nitride in 2 of 10 that did, and only from 450 °C. Of 28 that gave an oxide, another nitride or nothing, it wrongly grew the conductor in 11 (4 with that crowding), and nothing in 14. With O₂ or O₃ as the only co-reactant, all 12 processes of Co, Cu, Ni and W really gave oxides, but it gave the metal in 7. It was off by a mean 122 K (23% of the absolute temperature; +89 K with its sign) in 11 lowest reported temperatures of growth, most of all on the nitrides, against 79 K for guessing their median. In 11 temperatures of decomposition, many only bounds and none on Cu or Ni, it was off by 264 K (51%; +264 K), or 135 K (26%; +84 K) with graphite, against 66 K. Those figures count as 650 °C the 2 that didn't grow below that, and the 7 that didn't decompose (1 with graphite)."], "members": [{"member": "Ru(C2H5)Cp(CO)2", "note": "The precursor's carbon has no sink in the model's main runs, so any that stays shuts the face, and limits the growth by assumption. A lack of deposition by the precursor alone, or a window's upper end, is therefore no sign that it's stable. In the other limit, if its carbon can also become graphite with no barrier, which may be too easy, the precursor alone first goes on depositing at 375 °C in rev-vdW-DF2. Only bare C atoms and chains become graphite, so any other fragments can jam the face, and delay that by over 100 K.", "rev-vdW-DF2": 0.0, "r²SCAN+rVV10": 0.0, "optB88-vdW": 0.0, "RPBE": 0.0}, {"member": "Ru(C6H6)(chd)", "note": "The precursor's carbon has no sink in the model's main runs, so any that stays shuts the face, and limits the growth by assumption. A lack of deposition by the precursor alone, or a window's upper end, is therefore no sign that it's stable. In the other limit, if its carbon can also become graphite with no barrier, which may be too easy, the precursor alone first goes on depositing at 50 °C in rev-vdW-DF2. Only bare C atoms and chains become graphite, so any other fragments can jam the face, and delay that by over 100 K. Growth counts as self-limited at 125 °C in rev-vdW-DF2, though it's unlimited at a lower temperature. Only thresholds tell the two apart, so it may still rise in step with the dose.", "rev-vdW-DF2": 0.0, "r²SCAN+rVV10": 0.0, "optB88-vdW": 0.0, "RPBE": 0.0}, {"member": "Ru(C6H6)(tmm)", "note": "The precursor's carbon has no sink in the model's main runs, so any that stays shuts the face, and limits the growth by assumption. A lack of deposition by the precursor alone, or a window's upper end, is therefore no sign that it's stable. In the other limit, if its carbon can also become graphite with no barrier, which may be too easy, the precursor alone first goes on depositing at 275 °C in rev-vdW-DF2. Only bare C atoms and chains become graphite, so any other fragments can jam the face, and delay that by over 100 K.", "rev-vdW-DF2": 0.0, "r²SCAN+rVV10": 0.0, "optB88-vdW": 0.0, "RPBE": 0.0}, {"member": "Ru(CH2CHCH2)2(cod)", "note": "The precursor's carbon has no sink in the model's main runs, so any that stays shuts the face, and limits the growth by assumption. A lack of deposition by the precursor alone, or a window's upper end, is therefore no sign that it's stable. In the other limit, if its carbon can also become graphite with no barrier, which may be too easy, the precursor alone first goes on depositing at 350 °C in rev-vdW-DF2. Only bare C atoms and chains become graphite, so any other fragments can jam the face, and delay that by over 100 K.", "rev-vdW-DF2": 0.0, "r²SCAN+rVV10": 0.0, "optB88-vdW": 0.0, "RPBE": 0.0}, {"member": "Ru(CH2CHCHCH2)(CO)3", "note": "As the precursor lands, a ligand already lets go of much of its hold on the metal, so its binding includes that, and its first barriers aren't those of the whole molecule. Whether a search finds such a form is partly chance, and can make similar precursors' binding differ by over 2 eV. The precursor's carbon has no sink in the model's main runs, so any that stays shuts the face, and limits the growth by assumption. A lack of deposition by the precursor alone, or a window's upper end, is therefore no sign that it's stable. In the other limit, if its carbon can also become graphite with no barrier, which may be too easy, the precursor alone first goes on depositing at 250 °C in rev-vdW-DF2. Only bare C atoms and chains become graphite, so any other fragments can jam the face, and delay that by over 100 K. At 375 °C in RPBE the cycles don't settle, but swing, and their mean is given. Such swings need the model's uniform layer, and may not be real.", "rev-vdW-DF2": 0.0, "r²SCAN+rVV10": 0.0, "optB88-vdW": 0.0, "RPBE": 0.0}, {"member": "Ru(CH2CHCHCH2)(PhEt)", "note": "As the precursor lands, a ligand already lets go of much of its hold on the metal, so its binding includes that, and its first barriers aren't those of the whole molecule. Whether a search finds such a form is partly chance, and can make similar precursors' binding differ by over 2 eV. The precursor's carbon has no sink in the model's main runs, so any that stays shuts the face, and limits the growth by assumption. A lack of deposition by the precursor alone, or a window's upper end, is therefore no sign that it's stable. In the other limit, if its carbon can also become graphite with no barrier, which may be too easy, the precursor alone first goes on depositing at 200 °C in rev-vdW-DF2. Only bare C atoms and chains become graphite, so any other fragments can jam the face, and delay that by over 100 K.", "rev-vdW-DF2": 0.0, "r²SCAN+rVV10": 0.0, "optB88-vdW": 0.0, "RPBE": 0.0}, {"member": "Ru(CH3)Cp(CO)2", "note": "The precursor's carbon has no sink in the model's main runs, so any that stays shuts the face, and limits the growth by assumption. A lack of deposition by the precursor alone, or a window's upper end, is therefore no sign that it's stable. In the other limit, if its carbon can also become graphite with no barrier, which may be too easy, the precursor alone first goes on depositing at 400 °C in rev-vdW-DF2. Only bare C atoms and chains become graphite, so any other fragments can jam the face, and delay that by over 100 K.", "rev-vdW-DF2": 0.0, "r²SCAN+rVV10": 0.0, "optB88-vdW": 0.0, "RPBE": 0.0}, {"member": "Ru(CO)5", "note": "The precursor's carbon has no sink in the model's main runs, so any that stays shuts the face, and limits the growth by assumption. A lack of deposition by the precursor alone, or a window's upper end, is therefore no sign that it's stable. In the other limit, if its carbon can also become graphite with no barrier, which may be too easy, the precursor alone first goes on depositing at 75 °C in rev-vdW-DF2. Only bare C atoms and chains become graphite, so any other fragments can jam the face, and delay that by over 100 K. ", "rev-vdW-DF2": 0.0, "r²SCAN+rVV10": 0.0, "optB88-vdW": 0.0, "RPBE": 0.0}, {"member": "Ru(EtCp)(dmpd)", "note": "The precursor's carbon has no sink in the model's main runs, so any that stays shuts the face, and limits the growth by assumption. A lack of deposition by the precursor alone, or a window's upper end, is therefore no sign that it's stable. In the other limit, if its carbon can also become graphite with no barrier, which may be too easy, the precursor alone first goes on depositing at 250 °C in rev-vdW-DF2. Only bare C atoms and chains become graphite, so any other fragments can jam the face, and delay that by over 100 K.", "rev-vdW-DF2": 0.0, "r²SCAN+rVV10": 0.0, "optB88-vdW": 0.0, "RPBE": 0.0}, {"member": "Ru(EtCp)2", "note": "The precursor's carbon has no sink in the model's main runs, so any that stays shuts the face, and limits the growth by assumption. A lack of deposition by the precursor alone, or a window's upper end, is therefore no sign that it's stable. In the other limit, if its carbon can also become graphite with no barrier, which may be too easy, the precursor alone first goes on depositing at 250 °C in rev-vdW-DF2. Only bare C atoms and chains become graphite, so any other fragments can jam the face, and delay that by over 100 K.", "rev-vdW-DF2": 0.0, "r²SCAN+rVV10": 0.0, "optB88-vdW": 0.0, "RPBE": 0.0}, {"member": "Ru(Me-amd)2(CO)2", "note": "As the precursor lands, a ligand already lets go of much of its hold on the metal, so its binding includes that, and its first barriers aren't those of the whole molecule. Whether a search finds such a form is partly chance, and can make similar precursors' binding differ by over 2 eV. The precursor's carbon has no sink in the model's main runs, so any that stays shuts the face, and limits the growth by assumption. A lack of deposition by the precursor alone, or a window's upper end, is therefore no sign that it's stable. In the other limit, if its carbon can also become graphite with no barrier, which may be too easy, the precursor alone first goes on depositing at 175 °C in rev-vdW-DF2. Only bare C atoms and chains become graphite, so any other fragments can jam the face, and delay that by over 100 K.", "rev-vdW-DF2": 0.0, "r²SCAN+rVV10": 0.0, "optB88-vdW": 0.0, "RPBE": 0.0}, {"member": "Ru(MeCp)2", "note": "The precursor's carbon has no sink in the model's main runs, so any that stays shuts the face, and limits the growth by assumption. A lack of deposition by the precursor alone, or a window's upper end, is therefore no sign that it's stable. In the other limit, if its carbon can also become graphite with no barrier, which may be too easy, the precursor alone first goes on depositing at 375 °C in rev-vdW-DF2. Only bare C atoms and chains become graphite, so any other fragments can jam the face, and delay that by over 100 K.", "rev-vdW-DF2": 0.0, "r²SCAN+rVV10": 0.0, "optB88-vdW": 0.0, "RPBE": 0.0}, {"member": "Ru(PF3)5", "rev-vdW-DF2": 0.0, "r²SCAN+rVV10": 0.0, "optB88-vdW": 0.0, "RPBE": 0.0}, {"member": "Ru(PhEt)(chd)", "note": "With shared crowding, 0 K. At 50 °C rev-vdW-DF2 favours solid C after Ru(PhEt)(chd), by 0.15 eV an atom. The model keeps such atoms on top, for another dose to remove, so a real film may be less pure, or that solid. The precursor's carbon has no sink in the model's main runs, so any that stays shuts the face, and limits the growth by assumption. A lack of deposition by the precursor alone, or a window's upper end, is therefore no sign that it's stable. In the other limit, if its carbon can also become graphite with no barrier, which may be too easy, the precursor alone first goes on depositing at 225 °C in rev-vdW-DF2. Only bare C atoms and chains become graphite, so any other fragments can jam the face, and delay that by over 100 K. ", "r²SCAN+rVV10": 50.0, "optB88-vdW": 0.0, "RPBE": 0.0}, {"member": "Ru(acac)2(CO)2", "note": "The precursor's carbon has no sink in the model's main runs, so any that stays shuts the face, and limits the growth by assumption. A lack of deposition by the precursor alone, or a window's upper end, is therefore no sign that it's stable. In the other limit, if its carbon can also become graphite with no barrier, which may be too easy, the precursor alone first goes on depositing at 175 °C in rev-vdW-DF2. Only bare C atoms and chains become graphite, so any other fragments can jam the face, and delay that by over 100 K.", "rev-vdW-DF2": 0.0, "r²SCAN+rVV10": 0.0, "optB88-vdW": 0.0, "RPBE": 0.0}, {"member": "Ru(acac)3", "note": "The precursor's carbon has no sink in the model's main runs, so any that stays shuts the face, and limits the growth by assumption. A lack of deposition by the precursor alone, or a window's upper end, is therefore no sign that it's stable. In the other limit, if its carbon can also become graphite with no barrier, which may be too easy, the precursor alone first goes on depositing at 175 °C in rev-vdW-DF2. Only bare C atoms and chains become graphite, so any other fragments can jam the face, and delay that by over 100 K.", "rev-vdW-DF2": 0.0, "r²SCAN+rVV10": 0.0, "optB88-vdW": 0.0, "RPBE": 0.0}, {"member": "Ru(chd)(CO)3", "note": "The precursor's carbon has no sink in the model's main runs, so any that stays shuts the face, and limits the growth by assumption. A lack of deposition by the precursor alone, or a window's upper end, is therefore no sign that it's stable. In the other limit, if its carbon can also become graphite with no barrier, which may be too easy, the precursor alone first goes on depositing at 100 °C in rev-vdW-DF2. Only bare C atoms and chains become graphite, so any other fragments can jam the face, and delay that by over 100 K. ", "rev-vdW-DF2": 0.0, "r²SCAN+rVV10": 0.0, "optB88-vdW": 0.0, "RPBE": 0.0}, {"member": "Ru(cod)(CO)3", "note": "The precursor's carbon has no sink in the model's main runs, so any that stays shuts the face, and limits the growth by assumption. A lack of deposition by the precursor alone, or a window's upper end, is therefore no sign that it's stable. In the other limit, if its carbon can also become graphite with no barrier, which may be too easy, the precursor alone first goes on depositing at 325 °C in rev-vdW-DF2. Only bare C atoms and chains become graphite, so any other fragments can jam the face, and delay that by over 100 K.", "rev-vdW-DF2": 0.0, "r²SCAN+rVV10": 0.0, "optB88-vdW": 0.0, "RPBE": 0.0}, {"member": "Ru(cymene)(chd)", "note": "The precursor's carbon has no sink in the model's main runs, so any that stays shuts the face, and limits the growth by assumption. A lack of deposition by the precursor alone, or a window's upper end, is therefore no sign that it's stable. In the other limit, if its carbon can also become graphite with no barrier, which may be too easy, the precursor alone first goes on depositing at 250 °C in rev-vdW-DF2. Only bare C atoms and chains become graphite, so any other fragments can jam the face, and delay that by over 100 K.", "rev-vdW-DF2": 0.0, "r²SCAN+rVV10": 0.0, "optB88-vdW": 0.0, "RPBE": 0.0}, {"member": "Ru(cymene)(tmm)", "note": "The precursor's carbon has no sink in the model's main runs, so any that stays shuts the face, and limits the growth by assumption. A lack of deposition by the precursor alone, or a window's upper end, is therefore no sign that it's stable. In the other limit, if its carbon can also become graphite with no barrier, which may be too easy, the precursor alone first goes on depositing at 250 °C in rev-vdW-DF2. Only bare C atoms and chains become graphite, so any other fragments can jam the face, and delay that by over 100 K.", "rev-vdW-DF2": 0.0, "r²SCAN+rVV10": 0.0, "optB88-vdW": 0.0, "RPBE": 0.0}, {"member": "Ru(dmbd)(CO)3", "note": "The precursor's carbon has no sink in the model's main runs, so any that stays shuts the face, and limits the growth by assumption. A lack of deposition by the precursor alone, or a window's upper end, is therefore no sign that it's stable. In the other limit, if its carbon can also become graphite with no barrier, which may be too easy, the precursor alone first goes on depositing at 275 °C in rev-vdW-DF2. Only bare C atoms and chains become graphite, so any other fragments can jam the face, and delay that by over 100 K.", "rev-vdW-DF2": 0.0, "r²SCAN+rVV10": 0.0, "optB88-vdW": 0.0, "RPBE": 0.0}, {"member": "Ru(dmpd)2", "note": "The precursor's carbon has no sink in the model's main runs, so any that stays shuts the face, and limits the growth by assumption. A lack of deposition by the precursor alone, or a window's upper end, is therefore no sign that it's stable. In the other limit, if its carbon can also become graphite with no barrier, which may be too easy, the precursor alone first goes on depositing at 200 °C in rev-vdW-DF2. Only bare C atoms and chains become graphite, so any other fragments can jam the face, and delay that by over 100 K.", "rev-vdW-DF2": 0.0, "r²SCAN+rVV10": 0.0, "optB88-vdW": 0.0, "RPBE": 0.0}, {"member": "Ru(hfac)2(CO)2", "note": "The precursor's carbon has no sink in the model's main runs, so any that stays shuts the face, and limits the growth by assumption. A lack of deposition by the precursor alone, or a window's upper end, is therefore no sign that it's stable. In the other limit, if its carbon can also become graphite with no barrier, which may be too easy, the precursor alone still stops up to 650 °C in rev-vdW-DF2. Other residues, or fragments that don't reach bare C, can still shut the face, so that is no sign of stability either.", "rev-vdW-DF2": 0.0, "r²SCAN+rVV10": 0.0, "optB88-vdW": 0.0, "RPBE": 0.0}, {"member": "Ru(tmm)(CO)3", "note": "The precursor's carbon has no sink in the model's main runs, so any that stays shuts the face, and limits the growth by assumption. A lack of deposition by the precursor alone, or a window's upper end, is therefore no sign that it's stable. In the other limit, if its carbon can also become graphite with no barrier, which may be too easy, the precursor alone first goes on depositing at 300 °C in rev-vdW-DF2. Only bare C atoms and chains become graphite, so any other fragments can jam the face, and delay that by over 100 K.", "rev-vdW-DF2": 0.0, "r²SCAN+rVV10": 0.0, "optB88-vdW": 0.0, "RPBE": 0.0}, {"member": "Ru3(CO)12", "note": "The precursor's carbon has no sink in the model's main runs, so any that stays shuts the face, and limits the growth by assumption. A lack of deposition by the precursor alone, or a window's upper end, is therefore no sign that it's stable. In the other limit, if its carbon can also become graphite with no barrier, which may be too easy, the precursor alone first goes on depositing at 100 °C in rev-vdW-DF2. Only bare C atoms and chains become graphite, so any other fragments can jam the face, and delay that by over 100 K. ", "rev-vdW-DF2": 0.0, "r²SCAN+rVV10": 0.0, "optB88-vdW": 0.0, "RPBE": 0.0}, {"member": "RuCl4", "note": "RuCl3 (which is assumed to be as volatile as RuI3) leaves as fast as its vapour pressure in the model allows at 400 to 600 °C in rev-vdW-DF2; 350 to 600 °C in r²SCAN+rVV10; 425 to 600 °C in optB88-vdW. That rate is an upper bound, and the pressure can be several powers of ten off, so any etching, onset or end of growth there is unsure. Each functional takes free RuCl4 at its own lowest spin, with 0 unpaired electrons in rev-vdW-DF2, but 4 in r²SCAN+rVV10. On the face they all began from rev-vdW-DF2's spin, so one that favours another may bind it too weakly, by up to several tenths of an eV.", "rev-vdW-DF2": 0.0, "r²SCAN+rVV10": 0.0, "optB88-vdW": 0.0}, {"member": "RuCp2", "note": "The precursor's carbon has no sink in the model's main runs, so any that stays shuts the face, and limits the growth by assumption. A lack of deposition by the precursor alone, or a window's upper end, is therefore no sign that it's stable. In the other limit, if its carbon can also become graphite with no barrier, which may be too easy, the precursor alone first goes on depositing at 375 °C in rev-vdW-DF2. Only bare C atoms and chains become graphite, so any other fragments can jam the face, and delay that by over 100 K.", "rev-vdW-DF2": 0.0, "r²SCAN+rVV10": 0.0, "optB88-vdW": 0.0, "RPBE": 0.0}, {"member": "RuF5", "note": "RuF4 (which is assumed to be as volatile as RhF4) leaves as fast as its vapour pressure in the model allows at 175 °C in r²SCAN+rVV10; 150 °C in optB88-vdW. That rate is an upper bound, and the pressure can be several powers of ten off, so any etching, onset or end of growth there is unsure.", "rev-vdW-DF2": 0.0, "r²SCAN+rVV10": 0.0, "optB88-vdW": 0.0, "RPBE": 0.0}, {"member": "RuH2(PF3)4", "rev-vdW-DF2": 0.0, "r²SCAN+rVV10": 0.0, "optB88-vdW": 0.0, "RPBE": 0.0}, {"member": "RuO4", "note": "RuO3 leaves as fast as its vapour pressure in the model allows at 425 to 600 °C in rev-vdW-DF2; 625 °C in r²SCAN+rVV10; 450 to 650 °C in optB88-vdW. That rate is an upper bound, and the pressure can be several powers of ten off, so any etching, onset or end of growth there is unsure. Growth counts as self-limited at 625 °C in r²SCAN+rVV10, though it's unlimited at a lower temperature. Only thresholds tell the two apart, so it may still rise in step with the dose. Up to 400 °C the film is etched as RuO3 in only some functionals (375 to 400 °C in RPBE), so that may be their error. At 375 °C that gas's vapour pressure is about 1e-7 Pa in rev-vdW-DF2, 1e-12 Pa in r²SCAN+rVV10, 1e-7 Pa in optB88-vdW and 1e4 Pa in RPBE.", "rev-vdW-DF2": 0.0, "r²SCAN+rVV10": 0.0, "optB88-vdW": 0.0, "RPBE": 0.0}, {"member": "RuOF4", "note": "RuF4 (which is assumed to be as volatile as RhF4) leaves as fast as its vapour pressure in the model allows at 100 °C in rev-vdW-DF2; 150 to 175 °C in r²SCAN+rVV10. That rate is an upper bound, and the pressure can be several powers of ten off, so any etching, onset or end of growth there is unsure. Up to 400 °C the film is etched as RuOF3 (which is assumed to be as volatile as MoOF3) in only some functionals (350 to 400 °C in RPBE), so that may be their error.", "rev-vdW-DF2": 0.0, "r²SCAN+rVV10": 0.0, "optB88-vdW": 0.0, "RPBE": 0.0}, {"member": "[RuCl2(CO)3]2", "note": "The precursor's carbon has no sink in the model's main runs, so any that stays shuts the face, and limits the growth by assumption. A lack of deposition by the precursor alone, or a window's upper end, is therefore no sign that it's stable. In the other limit, if its carbon can also become graphite with no barrier, which may be too easy, the precursor alone first goes on depositing at 300 °C in rev-vdW-DF2. Only bare C atoms and chains become graphite, so any other fragments can jam the face, and delay that by over 100 K. RuCl3 (which is assumed to be as volatile as RuI3) leaves as fast as its vapour pressure in the model allows at 425 to 475 °C in rev-vdW-DF2; 375 to 550 °C in r²SCAN+rVV10; 425 to 525 °C in optB88-vdW. That rate is an upper bound, and the pressure can be several powers of ten off, so any etching, onset or end of growth there is unsure. ", "rev-vdW-DF2": 0.0, "r²SCAN+rVV10": 0.0, "optB88-vdW": 0.0, "RPBE": 0.0}]}]}